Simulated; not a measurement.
{"series": "Thermal ALD on Rh(211) with O3 and then H2", "what_changes": "the metal's precursor", "about": "These values are gathered from the members' own records, and the series may have further members that aren't given here. A pair of members is compared in the methods that have both. The methods disagree on it if two put it in opposite orders, each by more than any stated margin, and it's otherwise too close to tell if one is within that margin. Signs are counted likewise. A percentage is null where the mean size is within the margin. Agreement between methods doesn't show that they're right.", "quantities": [{"quantity": "the lowest temperature at which the film grows, limited or not, in K", "methods_and_checks": ["Our own mean-field simulations of thermal ALD on one face of the film, every 25 °C from 50 to 650 °C, with rate constants from plane-wave DFT: rev-vdW-DF2's structures and vibrations, and each functional's single points. Doses are 10 Pa of the precursor for 2 s and 100 Pa of each co-reactant for 10 s. optB88-vdW is close kin to rev-vdW-DF2, and RPBE has no dispersion, which can give a molecule a false barrier to landing. The model has only the film's own surface and buries free carbon only where a quantity says so, so it can miss the decomposition that ends a real window. It assumes that by-products never return, so that an uphill cycle can run, that a dose of Si or B limits itself, and that just one layer of a compound film can react in a cycle, and mixes freely. It also assumes that H and a co-reactant's own species don't crowd the precursor's, though in DFT's layers they do. Many windows rest on that, so a note gives rev-vdW-DF2's value with shared crowding where it differs. Each cycle has its own list of steps, whose choice can change a carbon-bearing precursor's growth hundreds of times, and decide whether there is any. A full layer can jam, since a step's products need their whole size in it, which can give a false lack of growth. Growth counts as the film's where it's near its composition, the precursor doesn't go on depositing with its residues, and no one foreign solid stays favoured, with over one atom a nm² of its foreign elements on the face, through all the doses (in unlimited growth, the precursor's) of the last cycle, or of most of the last ones where they swing. One usually is after some dose, so a real film may be impure. Growth doesn't count as self-limited where a longer dose of the precursor, or of a co-reactant with Al or Zn, was found to raise the deposit steeply, to several layers. All four functionals put every checked deposition from a halide, a carbonyl or RuO4 too far uphill, by about half of its enthalpy's mean size, so a lack of growth, or etching, may be false even where they agree. This model missed our pass mark against published processes (70% of each outcome right, and temperatures within 50 K, better than guessing their median and 75% in order). So did an earlier version, whose cases guided its changes. It ran at its own doses, on flat faces, and is fitted to no case, but wasn't built blind to any. Growth counted, self-limited or not, at any temperature that the paper tried, unless one foreign solid stayed favoured. The figures are rev-vdW-DF2's. Its new cases are too few for a pass. Of 6 processes that grew the metal, it grew it in 3, but all of those are just old cases with one more dose. In 6 that grew an oxide or a nitride, it grew no metal, but nothing else either. For 7 precursors, its temperatures of decomposition were a mean 219 K from the published ones (42% of the absolute temperature; +162 K with its sign), or 120 K (23%; +40 K) if their carbon can become graphite, against 85 K for guessing their median. Many of the published ones are only upper bounds, and one is disputed. On the old cases, which are no test of the changes, it grew the metal in 19 of the 24 that did (RPBE in 4, and rev-vdW-DF2 in 2 if every adsorbate crowds every other), and wrongly in 3 of the 11 that didn't. It was off by 78 K (16%; +58 K) in 18 lowest reported temperatures of growth, against 47 K for guessing, and by 267 K (50%; +255 K) in 8 of decomposition, or 126 K (24%; +37 K) with graphite, against 86 K. Temperatures outside 50 to 650 °C count as those ends, and without graphite 9 of the 15 precursors didn't decompose below 650 °C. Most of the processes that grew the metal burn the ligands of Ru, Rh or Ir, and none confirms the model's growth from a chloride, or of a silicide or an aluminide. The model also missed our pass mark on published processes for Co, Cu, Ni, Pt, W and four nitrides, with no silicide or aluminide among them. They were listed beforehand, but the model was then changed after runs on closely related cycles, and a few weren't calculated. In rev-vdW-DF2 it grew the metal in 13 of 15 that did (7 if every adsorbate crowds every other, and 4 in RPBE), though two of those were only a Cu precursor's own decomposition. The count stayed at 13 until more of nitrogen's steps were added, which made it 14, but that came after these results had been seen, so the gain is no test. It grew the metal in just 2 of 12 more that had been set aside as poorer tests. It grew a conducting nitride in 2 of 10 that did, and only from 450 °C. Of 28 that gave an oxide, another nitride or nothing, it wrongly grew the conductor in 11 (4 with that crowding), and nothing in 14. With O₂ or O₃ as the only co-reactant, all 12 processes of Co, Cu, Ni and W really gave oxides, but it gave the metal in 7. It was off by a mean 122 K (23% of the absolute temperature; +89 K with its sign) in 11 lowest reported temperatures of growth, most of all on the nitrides, against 79 K for guessing their median. In 11 temperatures of decomposition, many only bounds and none on Cu or Ni, it was off by 264 K (51%; +264 K), or 135 K (26%; +84 K) with graphite, against 66 K. Those figures count as 650 °C the 2 that didn't grow below that, and the 7 that didn't decompose (1 with graphite)."], "members": [{"member": "Rh(C2H4)2(acac)", "note": "None up to 923 K in RPBE. Perhaps lower in optB88-vdW. With shared crowding, 373 K. The model keeps such atoms on top, for another dose to remove, so a real film may be less pure, or that solid. In the model all sites are alike, and each fragment and top has the best place that was found, so on this face every site can act as the step's edge, and the terraces have no paths of their own. The precursor's carbon has no sink in the model's main runs, so any that stays shuts the face, and limits the growth by assumption. A lack of deposition by the precursor alone, or a window's upper end, is therefore no sign that it's stable. Only bare C atoms and chains become graphite, so any other fragments can jam the face, and delay that by over 100 K. That rate is an upper bound, and the pressure can be several powers of ten off, so any etching, onset or end of growth there is unsure. At 50 °C in optB88-vdW the cycles don't settle, but swing, and their mean is given. Such swings need the model's uniform layer, and may not be real. Near or below the simulated amounts of C* and O*, DFT's layers rebuild the face or react, so their saturation is unsure, and a real face may go on reacting.", "rev-vdW-DF2": 348.0, "r²SCAN+rVV10": 348.0, "optB88-vdW": 323.0}, {"member": "Rh(C2H4)2Cp", "note": "Perhaps lower in RPBE. With shared crowding, 498 K. At 275 °C rev-vdW-DF2 favours solid C after Rh(C2H4)2Cp, by 1.01 eV an atom; and RhO2 after O3, by 1.03 eV an atom. The model keeps such atoms on top, for another dose to remove, so a real film may be less pure, or that solid. In the model all sites are alike, and each fragment and top has the best place that was found, so on this face every site can act as the step's edge, and the terraces have no paths of their own. As the precursor lands, a ligand already lets go of much of its hold on the metal, so its binding includes that, and its first barriers aren't those of the whole molecule. Whether a search finds such a form is partly chance, and can make similar precursors' binding differ by over 2 eV. The precursor's carbon has no sink in the model's main runs, so any that stays shuts the face, and limits the growth by assumption. A lack of deposition by the precursor alone, or a window's upper end, is therefore no sign that it's stable. Only bare C atoms and chains become graphite, so any other fragments can jam the face, and delay that by over 100 K. That rate is an upper bound, and the pressure can be several powers of ten off, so any etching, onset or end of growth there is unsure. Up to 400 °C the film is etched as RhO2 in only some functionals (400 °C in RPBE), so that may be their error. At 400 °C that gas's vapour pressure is about 1e-16 Pa in rev-vdW-DF2, 1e-21 Pa in r²SCAN+rVV10, 1e-17 Pa in optB88-vdW and 1e-4 Pa in RPBE. Near or below the simulated amounts of O*, DFT's layers rebuild the face or react, so their saturation is unsure, and a real face may go on reacting.", "rev-vdW-DF2": 398.0, "r²SCAN+rVV10": 398.0, "optB88-vdW": 423.0, "RPBE": 323.0}, {"member": "Rh(CH2CHCH2)(CO)2", "note": "Perhaps lower in rev-vdW-DF2, r²SCAN+rVV10 and RPBE. With shared crowding, 523 K. The cycles already deposit from 323 K in optB88-vdW (solid C), and only the favouring of that solid keeps this from counting. How much of it would form wasn't calculated. At 225 °C rev-vdW-DF2 favours solid C after Rh(CH2CHCH2)(CO)2, by 1.05 eV an atom; and RhO2 after O3, by 1.13 eV an atom. The model keeps such atoms on top, for another dose to remove, so a real film may be less pure, or that solid. In the model all sites are alike, and each fragment and top has the best place that was found, so on this face every site can act as the step's edge, and the terraces have no paths of their own. As the precursor lands, a ligand already lets go of much of its hold on the metal, so its binding includes that, and its first barriers aren't those of the whole molecule. Whether a search finds such a form is partly chance, and can make similar precursors' binding differ by over 2 eV. The precursor's carbon has no sink in the model's main runs, so any that stays shuts the face, and limits the growth by assumption. A lack of deposition by the precursor alone, or a window's upper end, is therefore no sign that it's stable. Only bare C atoms and chains become graphite, so any other fragments can jam the face, and delay that by over 100 K. That rate is an upper bound, and the pressure can be several powers of ten off, so any etching, onset or end of growth there is unsure. Such swings need the model's uniform layer, and may not be real.", "rev-vdW-DF2": 323.0, "r²SCAN+rVV10": 323.0, "optB88-vdW": 348.0, "RPBE": 323.0}, {"member": "Rh(CH2CHCH2)3", "note": "Perhaps lower in rev-vdW-DF2, r²SCAN+rVV10 and optB88-vdW. With shared crowding, 523 K. At 225 °C rev-vdW-DF2 favours solid C after Rh(CH2CHCH2)3, by 0.99 eV an atom; and RhO2 after O3, by 1.13 eV an atom. The model keeps such atoms on top, for another dose to remove, so a real film may be less pure, or that solid. In the model all sites are alike, and each fragment and top has the best place that was found, so on this face every site can act as the step's edge, and the terraces have no paths of their own. As the precursor lands, a ligand already lets go of much of its hold on the metal, so its binding includes that, and its first barriers aren't those of the whole molecule. Whether a search finds such a form is partly chance, and can make similar precursors' binding differ by over 2 eV. The precursor's carbon has no sink in the model's main runs, so any that stays shuts the face, and limits the growth by assumption. A lack of deposition by the precursor alone, or a window's upper end, is therefore no sign that it's stable. In the other limit, if its carbon can also become graphite with no barrier, which may be too easy, the precursor alone first goes on depositing at 225 °C in rev-vdW-DF2. Only bare C atoms and chains become graphite, so any other fragments can jam the face, and delay that by over 100 K. That rate is an upper bound, and the pressure can be several powers of ten off, so any etching, onset or end of growth there is unsure. Such swings need the model's uniform layer, and may not be real. Up to 400 °C the film is etched as RhO2 in only some functionals (400 °C in RPBE), so that may be their error. At 400 °C that gas's vapour pressure is about 1e-16 Pa in rev-vdW-DF2, 1e-21 Pa in r²SCAN+rVV10, 1e-17 Pa in optB88-vdW and 1e-4 Pa in RPBE.", "rev-vdW-DF2": 323.0, "r²SCAN+rVV10": 323.0, "optB88-vdW": 323.0, "RPBE": 423.0}, {"member": "Rh(CH2CHCHCH2)Cp", "note": "Perhaps lower in RPBE. With shared crowding, 573 K. At 275 °C rev-vdW-DF2 favours solid C after Rh(CH2CHCHCH2)Cp, by 1.10 eV an atom; and RhO2 after O3, by 1.03 eV an atom. The model keeps such atoms on top, for another dose to remove, so a real film may be less pure, or that solid. In the model all sites are alike, and each fragment and top has the best place that was found, so on this face every site can act as the step's edge, and the terraces have no paths of their own. As the precursor lands, a ligand already lets go of much of its hold on the metal, so its binding includes that, and its first barriers aren't those of the whole molecule. Whether a search finds such a form is partly chance, and can make similar precursors' binding differ by over 2 eV. The precursor's carbon has no sink in the model's main runs, so any that stays shuts the face, and limits the growth by assumption. A lack of deposition by the precursor alone, or a window's upper end, is therefore no sign that it's stable. Only bare C atoms and chains become graphite, so any other fragments can jam the face, and delay that by over 100 K. That rate is an upper bound, and the pressure can be several powers of ten off, so any etching, onset or end of growth there is unsure. Such swings need the model's uniform layer, and may not be real. Up to 400 °C the film is etched as RhO2 in only some functionals (400 °C in RPBE), so that may be their error. At 400 °C that gas's vapour pressure is about 1e-16 Pa in rev-vdW-DF2, 1e-21 Pa in r²SCAN+rVV10, 1e-17 Pa in optB88-vdW and 1e-4 Pa in RPBE. Near or below the simulated amounts of O*, DFT's layers rebuild the face or react, so their saturation is unsure, and a real face may go on reacting.", "rev-vdW-DF2": 423.0, "r²SCAN+rVV10": 423.0, "optB88-vdW": 448.0, "RPBE": 323.0}, {"member": "Rh(EtCp)(chd)", "note": "With shared crowding, 573 K. The cycles already deposit from 323 K in RPBE (solid C), and only the favouring of that solid keeps this from counting. How much of it would form wasn't calculated. At 275 °C rev-vdW-DF2 favours solid C after Rh(EtCp)(chd), by 0.80 eV an atom; and RhO2 after O3, by 1.03 eV an atom. The model keeps such atoms on top, for another dose to remove, so a real film may be less pure, or that solid. At 100 °C in RPBE the deposit rises in step with the precursor's dose, though the precursor alone deposits almost nothing. That run has only the shared steps, and may crowd the precursor's own O, N or Si differently, so either result may be false. In the model all sites are alike, and each fragment and top has the best place that was found, so on this face every site can act as the step's edge, and the terraces have no paths of their own. As the precursor lands, a ligand already lets go of much of its hold on the metal, so its binding includes that, and its first barriers aren't those of the whole molecule. Whether a search finds such a form is partly chance, and can make similar precursors' binding differ by over 2 eV. The precursor's carbon has no sink in the model's main runs, so any that stays shuts the face, and limits the growth by assumption. A lack of deposition by the precursor alone, or a window's upper end, is therefore no sign that it's stable. In the other limit, if its carbon can also become graphite with no barrier, which may be too easy, the precursor alone first goes on depositing at 275 °C in rev-vdW-DF2. Only bare C atoms and chains become graphite, so any other fragments can jam the face, and delay that by over 100 K. That rate is an upper bound, and the pressure can be several powers of ten off, so any etching, onset or end of growth there is unsure. Only thresholds tell the two apart, so it may still rise in step with the dose. Such swings need the model's uniform layer, and may not be real. Up to 400 °C the film is etched as RhO2 in only some functionals (400 °C in RPBE), so that may be their error. At 400 °C that gas's vapour pressure is about 1e-16 Pa in rev-vdW-DF2, 1e-21 Pa in r²SCAN+rVV10, 1e-17 Pa in optB88-vdW and 1e-4 Pa in RPBE. Near or below the simulated amounts of O*, DFT's layers rebuild the face or react, so their saturation is unsure, and a real face may go on reacting.", "rev-vdW-DF2": 423.0, "r²SCAN+rVV10": 448.0, "optB88-vdW": 448.0, "RPBE": 373.0}, {"member": "Rh(EtCp)(cod)", "note": "None up to 923 K in RPBE. With shared crowding, 748 K. The model keeps such atoms on top, for another dose to remove, so a real film may be less pure, or that solid. In the model all sites are alike, and each fragment and top has the best place that was found, so on this face every site can act as the step's edge, and the terraces have no paths of their own. As the precursor lands, a ligand already lets go of much of its hold on the metal, so its binding includes that, and its first barriers aren't those of the whole molecule. Whether a search finds such a form is partly chance, and can make similar precursors' binding differ by over 2 eV. The precursor's carbon has no sink in the model's main runs, so any that stays shuts the face, and limits the growth by assumption. A lack of deposition by the precursor alone, or a window's upper end, is therefore no sign that it's stable. In the other limit, if its carbon can also become graphite with no barrier, which may be too easy, the precursor alone first goes on depositing at 275 °C in rev-vdW-DF2. Only bare C atoms and chains become graphite, so any other fragments can jam the face, and delay that by over 100 K. That rate is an upper bound, and the pressure can be several powers of ten off, so any etching, onset or end of growth there is unsure. Such swings need the model's uniform layer, and may not be real. Near or below the simulated amounts of O*, DFT's layers rebuild the face or react, so their saturation is unsure, and a real face may go on reacting.", "rev-vdW-DF2": 448.0, "r²SCAN+rVV10": 473.0, "optB88-vdW": 473.0}, {"member": "Rh(MeCp)(chd)", "note": "None up to 923 K in RPBE. Perhaps lower in rev-vdW-DF2. With shared crowding, 748 K. The cycles already deposit from 323 K in optB88-vdW (solid C), and only the favouring of that solid keeps this from counting. How much of it would form wasn't calculated. At 225 °C rev-vdW-DF2 favours solid C after Rh(MeCp)(chd), by 0.94 eV an atom; and RhO2 after O3, by 1.12 eV an atom. The model keeps such atoms on top, for another dose to remove, so a real film may be less pure, or that solid. At 125 °C in rev-vdW-DF2; 475 °C in optB88-vdW the deposit rises in step with the precursor's dose, though the precursor alone deposits almost nothing. That run has only the shared steps, and may crowd the precursor's own O, N or Si differently, so either result may be false. In the model all sites are alike, and each fragment and top has the best place that was found, so on this face every site can act as the step's edge, and the terraces have no paths of their own. As the precursor lands, a ligand already lets go of much of its hold on the metal, so its binding includes that, and its first barriers aren't those of the whole molecule. Whether a search finds such a form is partly chance, and can make similar precursors' binding differ by over 2 eV. The precursor's carbon has no sink in the model's main runs, so any that stays shuts the face, and limits the growth by assumption. A lack of deposition by the precursor alone, or a window's upper end, is therefore no sign that it's stable. In the other limit, if its carbon can also become graphite with no barrier, which may be too easy, the precursor alone first goes on depositing at 100 °C in rev-vdW-DF2. Only bare C atoms and chains become graphite, so any other fragments can jam the face, and delay that by over 100 K. That rate is an upper bound, and the pressure can be several powers of ten off, so any etching, onset or end of growth there is unsure. Growth counts as self-limited at 500 to 550 °C in optB88-vdW, though it's unlimited at a lower temperature. Only thresholds tell the two apart, so it may still rise in step with the dose. Such swings need the model's uniform layer, and may not be real. Near or below the simulated amounts of O*, DFT's layers rebuild the face or react, so their saturation is unsure, and a real face may go on reacting.", "rev-vdW-DF2": 323.0, "r²SCAN+rVV10": 373.0, "optB88-vdW": 398.0}, {"member": "Rh(acac)(CO)2", "note": "Perhaps lower in r²SCAN+rVV10. With shared crowding, 473 K. The model keeps such atoms on top, for another dose to remove, so a real film may be less pure, or that solid. In the model all sites are alike, and each fragment and top has the best place that was found, so on this face every site can act as the step's edge, and the terraces have no paths of their own. As the precursor lands, a ligand already lets go of much of its hold on the metal, so its binding includes that, and its first barriers aren't those of the whole molecule. Whether a search finds such a form is partly chance, and can make similar precursors' binding differ by over 2 eV. The precursor's carbon has no sink in the model's main runs, so any that stays shuts the face, and limits the growth by assumption. A lack of deposition by the precursor alone, or a window's upper end, is therefore no sign that it's stable. In the other limit, if its carbon can also become graphite with no barrier, which may be too easy, the precursor alone first goes on depositing at 125 °C in rev-vdW-DF2. Only bare C atoms and chains become graphite, so any other fragments can jam the face, and delay that by over 100 K. That rate is an upper bound, and the pressure can be several powers of ten off, so any etching, onset or end of growth there is unsure. At 125 °C in r²SCAN+rVV10 the cycles don't settle, but swing, and their mean is given. Such swings need the model's uniform layer, and may not be real. Near or below the simulated amounts of C* and O*, DFT's layers rebuild the face or react, so their saturation is unsure, and a real face may go on reacting.", "rev-vdW-DF2": 348.0, "r²SCAN+rVV10": 323.0, "optB88-vdW": 348.0, "RPBE": 348.0}, {"member": "Rh(acac)(cod)", "note": "None up to 923 K in RPBE. With shared crowding, 473 K. At 275 °C rev-vdW-DF2 favours solid C after Rh(acac)(cod), by 0.93 eV an atom; and RhO2 after O3, by 1.03 eV an atom. The model keeps such atoms on top, for another dose to remove, so a real film may be less pure, or that solid. In the model all sites are alike, and each fragment and top has the best place that was found, so on this face every site can act as the step's edge, and the terraces have no paths of their own. As the precursor lands, a ligand already lets go of much of its hold on the metal, so its binding includes that, and its first barriers aren't those of the whole molecule. Whether a search finds such a form is partly chance, and can make similar precursors' binding differ by over 2 eV. The precursor's carbon has no sink in the model's main runs, so any that stays shuts the face, and limits the growth by assumption. A lack of deposition by the precursor alone, or a window's upper end, is therefore no sign that it's stable. In the other limit, if its carbon can also become graphite with no barrier, which may be too easy, the precursor alone first goes on depositing at 275 °C in rev-vdW-DF2. Only bare C atoms and chains become graphite, so any other fragments can jam the face, and delay that by over 100 K. That rate is an upper bound, and the pressure can be several powers of ten off, so any etching, onset or end of growth there is unsure. Near or below the simulated amounts of O*, DFT's layers rebuild the face or react, so their saturation is unsure, and a real face may go on reacting.", "rev-vdW-DF2": 423.0, "r²SCAN+rVV10": 448.0, "optB88-vdW": 423.0}, {"member": "Rh(acac)3", "note": "None up to 923 K in RPBE. With shared crowding, 423 K. The model keeps such atoms on top, for another dose to remove, so a real film may be less pure, or that solid. In the model all sites are alike, and each fragment and top has the best place that was found, so on this face every site can act as the step's edge, and the terraces have no paths of their own. The precursor's carbon has no sink in the model's main runs, so any that stays shuts the face, and limits the growth by assumption. A lack of deposition by the precursor alone, or a window's upper end, is therefore no sign that it's stable. Only bare C atoms and chains become graphite, so any other fragments can jam the face, and delay that by over 100 K. That rate is an upper bound, and the pressure can be several powers of ten off, so any etching, onset or end of growth there is unsure. Near or below the simulated amounts of C* and O*, DFT's layers rebuild the face or react, so their saturation is unsure, and a real face may go on reacting.", "rev-vdW-DF2": 373.0, "r²SCAN+rVV10": 448.0, "optB88-vdW": 348.0}, {"member": "Rh(cod)Cp", "note": "None up to 923 K in RPBE. With shared crowding, 473 K. The model keeps such atoms on top, for another dose to remove, so a real film may be less pure, or that solid. In the model all sites are alike, and each fragment and top has the best place that was found, so on this face every site can act as the step's edge, and the terraces have no paths of their own. As the precursor lands, a ligand already lets go of much of its hold on the metal, so its binding includes that, and its first barriers aren't those of the whole molecule. Whether a search finds such a form is partly chance, and can make similar precursors' binding differ by over 2 eV. The precursor's carbon has no sink in the model's main runs, so any that stays shuts the face, and limits the growth by assumption. A lack of deposition by the precursor alone, or a window's upper end, is therefore no sign that it's stable. Only bare C atoms and chains become graphite, so any other fragments can jam the face, and delay that by over 100 K. That rate is an upper bound, and the pressure can be several powers of ten off, so any etching, onset or end of growth there is unsure. Such swings need the model's uniform layer, and may not be real. Near or below the simulated amounts of O*, DFT's layers rebuild the face or react, so their saturation is unsure, and a real face may go on reacting.", "rev-vdW-DF2": 448.0, "r²SCAN+rVV10": 448.0, "optB88-vdW": 473.0}, {"member": "Rh(hfac)(CO)2", "note": "With shared crowding, 523 K. At 275 °C rev-vdW-DF2 favours solid C after Rh(hfac)(CO)2, by 0.69 eV an atom; and RhO2 after O3, by 1.03 eV an atom. The model keeps such atoms on top, for another dose to remove, so a real film may be less pure, or that solid. In the model all sites are alike, and each fragment and top has the best place that was found, so on this face every site can act as the step's edge, and the terraces have no paths of their own. As the precursor lands, a ligand already lets go of much of its hold on the metal, so its binding includes that, and its first barriers aren't those of the whole molecule. Whether a search finds such a form is partly chance, and can make similar precursors' binding differ by over 2 eV. The precursor's carbon has no sink in the model's main runs, so any that stays shuts the face, and limits the growth by assumption. A lack of deposition by the precursor alone, or a window's upper end, is therefore no sign that it's stable. In the other limit, if its carbon can also become graphite with no barrier, which may be too easy, the precursor alone still stops up to 650 °C in rev-vdW-DF2. Other residues, or fragments that don't reach bare C, can still shut the face, so that is no sign of stability either. That rate is an upper bound, and the pressure can be several powers of ten off, so any etching, onset or end of growth there is unsure. Such swings need the model's uniform layer, and may not be real. Up to 400 °C the film is etched as RhO2 in only some functionals (400 °C in RPBE), so that may be their error. At 400 °C that gas's vapour pressure is about 1e-16 Pa in rev-vdW-DF2, 1e-21 Pa in r²SCAN+rVV10, 1e-17 Pa in optB88-vdW and 1e-4 Pa in RPBE. Near or below the simulated amounts of O*, DFT's layers rebuild the face or react, so their saturation is unsure, and a real face may go on reacting.", "rev-vdW-DF2": 423.0, "r²SCAN+rVV10": 373.0, "optB88-vdW": 423.0, "RPBE": 548.0}, {"member": "RhCp(CO)2", "note": "Perhaps lower in RPBE. With shared crowding, 498 K. At 275 °C rev-vdW-DF2 favours solid C after RhCp(CO)2, by 1.45 eV an atom; and RhO2 after O3, by 1.03 eV an atom. The model keeps such atoms on top, for another dose to remove, so a real film may be less pure, or that solid. In the model all sites are alike, and each fragment and top has the best place that was found, so on this face every site can act as the step's edge, and the terraces have no paths of their own. As the precursor lands, a ligand already lets go of much of its hold on the metal, so its binding includes that, and its first barriers aren't those of the whole molecule. Whether a search finds such a form is partly chance, and can make similar precursors' binding differ by over 2 eV. The precursor's carbon has no sink in the model's main runs, so any that stays shuts the face, and limits the growth by assumption. A lack of deposition by the precursor alone, or a window's upper end, is therefore no sign that it's stable. In the other limit, if its carbon can also become graphite with no barrier, which may be too easy, the precursor alone first goes on depositing at 350 °C in rev-vdW-DF2. Only bare C atoms and chains become graphite, so any other fragments can jam the face, and delay that by over 100 K. That rate is an upper bound, and the pressure can be several powers of ten off, so any etching, onset or end of growth there is unsure. Such swings need the model's uniform layer, and may not be real. Near or below the simulated amounts of O*, DFT's layers rebuild the face or react, so their saturation is unsure, and a real face may go on reacting.", "rev-vdW-DF2": 423.0, "r²SCAN+rVV10": 423.0, "optB88-vdW": 423.0, "RPBE": 323.0}, {"member": "[RhCl(CO)2]2", "note": "Perhaps lower in rev-vdW-DF2, r²SCAN+rVV10, optB88-vdW and RPBE. With shared crowding, 423 K. At 125 °C rev-vdW-DF2 favours solid RhO2 after O3, by 1.27 eV an atom. The model keeps such atoms on top, for another dose to remove, so a real film may be less pure, or that solid. In the model all sites are alike, and each fragment and top has the best place that was found, so on this face every site can act as the step's edge, and the terraces have no paths of their own. The precursor's carbon has no sink in the model's main runs, so any that stays shuts the face, and limits the growth by assumption. A lack of deposition by the precursor alone, or a window's upper end, is therefore no sign that it's stable. Only bare C atoms and chains become graphite, so any other fragments can jam the face, and delay that by over 100 K. That rate is an upper bound, and the pressure can be several powers of ten off, so any etching, onset or end of growth there is unsure.", "rev-vdW-DF2": 323.0, "r²SCAN+rVV10": 323.0, "optB88-vdW": 323.0, "RPBE": 323.0}, {"member": "[RhCl(PF3)2]2", "note": "Perhaps lower in rev-vdW-DF2, r²SCAN+rVV10, optB88-vdW and RPBE. With shared crowding, 423 K. The model keeps such atoms on top, for another dose to remove, so a real film may be less pure, or that solid. In the model all sites are alike, and each fragment and top has the best place that was found, so on this face every site can act as the step's edge, and the terraces have no paths of their own. That rate is an upper bound, and the pressure can be several powers of ten off, so any etching, onset or end of growth there is unsure. At 50 to 75 °C in r²SCAN+rVV10; 50 °C in optB88-vdW the face grows under a layer of RhCl3*, whose volatility is assumed and whose size is rough, so that growth may be false.", "rev-vdW-DF2": 323.0, "r²SCAN+rVV10": 323.0, "optB88-vdW": 323.0, "RPBE": 323.0}], "agreement": {"margin": 25.0, "all methods but RPBE": {"on_each_member's_sign": {"agree": 16, "disagree": 0}, "on_each_pair's_order": {"agree": 53, "disagree": 3, "too_close_to_tell": 64}}, "all methods": {"on_each_member's_sign": {"agree": 16, "disagree": 0}, "on_each_pair's_order": {"agree": 36, "disagree": 10, "too_close_to_tell": 74}}, "r²SCAN+rVV10 against rev-vdW-DF2": {"on_each_member's_sign": {"agree": 16, "disagree": 0}, "on_each_pair's_order": {"agree": 60, "disagree": 1, "too_close_to_tell": 59}, "mean_difference": 7.81, "mean_absolute_difference_as_percent_of_the_mean_size": 4.5, "mean_absolute_difference_in_changes_between_members_as_percent_of_their_mean_size": 51.6}, "optB88-vdW against rev-vdW-DF2": {"on_each_member's_sign": {"agree": 16, "disagree": 0}, "on_each_pair's_order": {"agree": 61, "disagree": 1, "too_close_to_tell": 58}, "mean_difference": 10.9, "mean_absolute_difference_as_percent_of_the_mean_size": 4.5, "mean_absolute_difference_in_changes_between_members_as_percent_of_their_mean_size": 44.3}, "RPBE against rev-vdW-DF2": {"on_each_member's_sign": {"agree": 10, "disagree": 0}, "on_each_pair's_order": {"agree": 8, "disagree": 4, "too_close_to_tell": 33}, "mean_difference": -10.0, "mean_absolute_difference_as_percent_of_the_mean_size": 14.7, "mean_absolute_difference_in_changes_between_members_as_percent_of_their_mean_size": 161.2}}}, {"quantity": "the lowest temperature at which the precursor by itself goes on depositing its metal, or a carbide, nitride, oxide or phosphide of it, in K", "methods_and_checks": ["Our own mean-field simulations of thermal ALD on one face of the film, every 25 °C from 50 to 650 °C, with rate constants from plane-wave DFT: rev-vdW-DF2's structures and vibrations, and each functional's single points. Doses are 10 Pa of the precursor for 2 s and 100 Pa of each co-reactant for 10 s. optB88-vdW is close kin to rev-vdW-DF2, and RPBE has no dispersion, which can give a molecule a false barrier to landing. The model has only the film's own surface and buries free carbon only where a quantity says so, so it can miss the decomposition that ends a real window. It assumes that by-products never return, so that an uphill cycle can run, that a dose of Si or B limits itself, and that just one layer of a compound film can react in a cycle, and mixes freely. It also assumes that H and a co-reactant's own species don't crowd the precursor's, though in DFT's layers they do. Many windows rest on that, so a note gives rev-vdW-DF2's value with shared crowding where it differs. Each cycle has its own list of steps, whose choice can change a carbon-bearing precursor's growth hundreds of times, and decide whether there is any. A full layer can jam, since a step's products need their whole size in it, which can give a false lack of growth. Growth counts as the film's where it's near its composition, the precursor doesn't go on depositing with its residues, and no one foreign solid stays favoured, with over one atom a nm² of its foreign elements on the face, through all the doses (in unlimited growth, the precursor's) of the last cycle, or of most of the last ones where they swing. One usually is after some dose, so a real film may be impure. Growth doesn't count as self-limited where a longer dose of the precursor, or of a co-reactant with Al or Zn, was found to raise the deposit steeply, to several layers. All four functionals put every checked deposition from a halide, a carbonyl or RuO4 too far uphill, by about half of its enthalpy's mean size, so a lack of growth, or etching, may be false even where they agree. This model missed our pass mark against published processes (70% of each outcome right, and temperatures within 50 K, better than guessing their median and 75% in order). So did an earlier version, whose cases guided its changes. It ran at its own doses, on flat faces, and is fitted to no case, but wasn't built blind to any. Growth counted, self-limited or not, at any temperature that the paper tried, unless one foreign solid stayed favoured. The figures are rev-vdW-DF2's. Its new cases are too few for a pass. Of 6 processes that grew the metal, it grew it in 3, but all of those are just old cases with one more dose. In 6 that grew an oxide or a nitride, it grew no metal, but nothing else either. For 7 precursors, its temperatures of decomposition were a mean 219 K from the published ones (42% of the absolute temperature; +162 K with its sign), or 120 K (23%; +40 K) if their carbon can become graphite, against 85 K for guessing their median. Many of the published ones are only upper bounds, and one is disputed. On the old cases, which are no test of the changes, it grew the metal in 19 of the 24 that did (RPBE in 4, and rev-vdW-DF2 in 2 if every adsorbate crowds every other), and wrongly in 3 of the 11 that didn't. It was off by 78 K (16%; +58 K) in 18 lowest reported temperatures of growth, against 47 K for guessing, and by 267 K (50%; +255 K) in 8 of decomposition, or 126 K (24%; +37 K) with graphite, against 86 K. Temperatures outside 50 to 650 °C count as those ends, and without graphite 9 of the 15 precursors didn't decompose below 650 °C. Most of the processes that grew the metal burn the ligands of Ru, Rh or Ir, and none confirms the model's growth from a chloride, or of a silicide or an aluminide. The model also missed our pass mark on published processes for Co, Cu, Ni, Pt, W and four nitrides, with no silicide or aluminide among them. They were listed beforehand, but the model was then changed after runs on closely related cycles, and a few weren't calculated. In rev-vdW-DF2 it grew the metal in 13 of 15 that did (7 if every adsorbate crowds every other, and 4 in RPBE), though two of those were only a Cu precursor's own decomposition. The count stayed at 13 until more of nitrogen's steps were added, which made it 14, but that came after these results had been seen, so the gain is no test. It grew the metal in just 2 of 12 more that had been set aside as poorer tests. It grew a conducting nitride in 2 of 10 that did, and only from 450 °C. Of 28 that gave an oxide, another nitride or nothing, it wrongly grew the conductor in 11 (4 with that crowding), and nothing in 14. With O₂ or O₃ as the only co-reactant, all 12 processes of Co, Cu, Ni and W really gave oxides, but it gave the metal in 7. It was off by a mean 122 K (23% of the absolute temperature; +89 K with its sign) in 11 lowest reported temperatures of growth, most of all on the nitrides, against 79 K for guessing their median. In 11 temperatures of decomposition, many only bounds and none on Cu or Ni, it was off by 264 K (51%; +264 K), or 135 K (26%; +84 K) with graphite, against 66 K. Those figures count as 650 °C the 2 that didn't grow below that, and the 7 that didn't decompose (1 with graphite)."], "members": [{"member": "Rh(C2H4)2(acac)", "note": "No temperature can be given in rev-vdW-DF2, r²SCAN+rVV10, optB88-vdW and RPBE. In the model all sites are alike, and each fragment and top has the best place that was found, so on this face every site can act as the step's edge, and the terraces have no paths of their own. The precursor's carbon has no sink in the model's main runs, so any that stays shuts the face, and limits the growth by assumption. A lack of deposition by the precursor alone, or a window's upper end, is therefore no sign that it's stable. Only bare C atoms and chains become graphite, so any other fragments can jam the face, and delay that by over 100 K. Near or below the simulated amounts of C* and O*, DFT's layers rebuild the face or react, so their saturation is unsure, and a real face may go on reacting."}, {"member": "Rh(C2H4)2Cp", "note": "No temperature can be given in rev-vdW-DF2, r²SCAN+rVV10, optB88-vdW and RPBE. In the model all sites are alike, and each fragment and top has the best place that was found, so on this face every site can act as the step's edge, and the terraces have no paths of their own. As the precursor lands, a ligand already lets go of much of its hold on the metal, so its binding includes that, and its first barriers aren't those of the whole molecule. Whether a search finds such a form is partly chance, and can make similar precursors' binding differ by over 2 eV. The precursor's carbon has no sink in the model's main runs, so any that stays shuts the face, and limits the growth by assumption. A lack of deposition by the precursor alone, or a window's upper end, is therefore no sign that it's stable. Only bare C atoms and chains become graphite, so any other fragments can jam the face, and delay that by over 100 K."}, {"member": "Rh(CH2CHCH2)(CO)2", "note": "With shared crowding, 523 K. In the model all sites are alike, and each fragment and top has the best place that was found, so on this face every site can act as the step's edge, and the terraces have no paths of their own. As the precursor lands, a ligand already lets go of much of its hold on the metal, so its binding includes that, and its first barriers aren't those of the whole molecule. Whether a search finds such a form is partly chance, and can make similar precursors' binding differ by over 2 eV. The precursor's carbon has no sink in the model's main runs, so any that stays shuts the face, and limits the growth by assumption. A lack of deposition by the precursor alone, or a window's upper end, is therefore no sign that it's stable. Only bare C atoms and chains become graphite, so any other fragments can jam the face, and delay that by over 100 K.", "rev-vdW-DF2": 723.0, "r²SCAN+rVV10": 748.0, "optB88-vdW": 548.0, "RPBE": 723.0}, {"member": "Rh(CH2CHCH2)3", "note": "No temperature can be given in rev-vdW-DF2, r²SCAN+rVV10, optB88-vdW and RPBE. With shared crowding, 873 K. In the model all sites are alike, and each fragment and top has the best place that was found, so on this face every site can act as the step's edge, and the terraces have no paths of their own. As the precursor lands, a ligand already lets go of much of its hold on the metal, so its binding includes that, and its first barriers aren't those of the whole molecule. Whether a search finds such a form is partly chance, and can make similar precursors' binding differ by over 2 eV. The precursor's carbon has no sink in the model's main runs, so any that stays shuts the face, and limits the growth by assumption. A lack of deposition by the precursor alone, or a window's upper end, is therefore no sign that it's stable. In the other limit, if its carbon can also become graphite with no barrier, which may be too easy, the precursor alone first goes on depositing at 225 °C in rev-vdW-DF2. Only bare C atoms and chains become graphite, so any other fragments can jam the face, and delay that by over 100 K."}, {"member": "Rh(CH2CHCHCH2)Cp", "note": "No temperature can be given in rev-vdW-DF2, r²SCAN+rVV10, optB88-vdW and RPBE. In the model all sites are alike, and each fragment and top has the best place that was found, so on this face every site can act as the step's edge, and the terraces have no paths of their own. As the precursor lands, a ligand already lets go of much of its hold on the metal, so its binding includes that, and its first barriers aren't those of the whole molecule. Whether a search finds such a form is partly chance, and can make similar precursors' binding differ by over 2 eV. The precursor's carbon has no sink in the model's main runs, so any that stays shuts the face, and limits the growth by assumption. A lack of deposition by the precursor alone, or a window's upper end, is therefore no sign that it's stable. Only bare C atoms and chains become graphite, so any other fragments can jam the face, and delay that by over 100 K."}, {"member": "Rh(EtCp)(chd)", "note": "No temperature can be given in rev-vdW-DF2, r²SCAN+rVV10 and optB88-vdW. Perhaps lower in RPBE. At 100 °C in RPBE the deposit rises in step with the precursor's dose, though the precursor alone deposits almost nothing. That run has only the shared steps, and may crowd the precursor's own O, N or Si differently, so either result may be false. In the model all sites are alike, and each fragment and top has the best place that was found, so on this face every site can act as the step's edge, and the terraces have no paths of their own. As the precursor lands, a ligand already lets go of much of its hold on the metal, so its binding includes that, and its first barriers aren't those of the whole molecule. Whether a search finds such a form is partly chance, and can make similar precursors' binding differ by over 2 eV. The precursor's carbon has no sink in the model's main runs, so any that stays shuts the face, and limits the growth by assumption. A lack of deposition by the precursor alone, or a window's upper end, is therefore no sign that it's stable. In the other limit, if its carbon can also become graphite with no barrier, which may be too easy, the precursor alone first goes on depositing at 275 °C in rev-vdW-DF2. Only bare C atoms and chains become graphite, so any other fragments can jam the face, and delay that by over 100 K.", "RPBE": 323.0}, {"member": "Rh(EtCp)(cod)", "note": "No temperature can be given in rev-vdW-DF2, r²SCAN+rVV10, optB88-vdW and RPBE. In the model all sites are alike, and each fragment and top has the best place that was found, so on this face every site can act as the step's edge, and the terraces have no paths of their own. As the precursor lands, a ligand already lets go of much of its hold on the metal, so its binding includes that, and its first barriers aren't those of the whole molecule. Whether a search finds such a form is partly chance, and can make similar precursors' binding differ by over 2 eV. The precursor's carbon has no sink in the model's main runs, so any that stays shuts the face, and limits the growth by assumption. A lack of deposition by the precursor alone, or a window's upper end, is therefore no sign that it's stable. In the other limit, if its carbon can also become graphite with no barrier, which may be too easy, the precursor alone first goes on depositing at 275 °C in rev-vdW-DF2. Only bare C atoms and chains become graphite, so any other fragments can jam the face, and delay that by over 100 K."}, {"member": "Rh(MeCp)(chd)", "note": "No temperature can be given in r²SCAN+rVV10 and RPBE. Perhaps lower in optB88-vdW. With shared crowding, 323 K. At 125 °C in rev-vdW-DF2; 475 °C in optB88-vdW the deposit rises in step with the precursor's dose, though the precursor alone deposits almost nothing. That run has only the shared steps, and may crowd the precursor's own O, N or Si differently, so either result may be false. In the model all sites are alike, and each fragment and top has the best place that was found, so on this face every site can act as the step's edge, and the terraces have no paths of their own. As the precursor lands, a ligand already lets go of much of its hold on the metal, so its binding includes that, and its first barriers aren't those of the whole molecule. Whether a search finds such a form is partly chance, and can make similar precursors' binding differ by over 2 eV. The precursor's carbon has no sink in the model's main runs, so any that stays shuts the face, and limits the growth by assumption. A lack of deposition by the precursor alone, or a window's upper end, is therefore no sign that it's stable. In the other limit, if its carbon can also become graphite with no barrier, which may be too easy, the precursor alone first goes on depositing at 100 °C in rev-vdW-DF2. Only bare C atoms and chains become graphite, so any other fragments can jam the face, and delay that by over 100 K.", "rev-vdW-DF2": 448.0, "optB88-vdW": 323.0}, {"member": "Rh(acac)(CO)2", "note": "No temperature can be given in rev-vdW-DF2, r²SCAN+rVV10, optB88-vdW and RPBE. In the model all sites are alike, and each fragment and top has the best place that was found, so on this face every site can act as the step's edge, and the terraces have no paths of their own. As the precursor lands, a ligand already lets go of much of its hold on the metal, so its binding includes that, and its first barriers aren't those of the whole molecule. Whether a search finds such a form is partly chance, and can make similar precursors' binding differ by over 2 eV. The precursor's carbon has no sink in the model's main runs, so any that stays shuts the face, and limits the growth by assumption. A lack of deposition by the precursor alone, or a window's upper end, is therefore no sign that it's stable. In the other limit, if its carbon can also become graphite with no barrier, which may be too easy, the precursor alone first goes on depositing at 125 °C in rev-vdW-DF2. Only bare C atoms and chains become graphite, so any other fragments can jam the face, and delay that by over 100 K. Near or below the simulated amounts of C* and O*, DFT's layers rebuild the face or react, so their saturation is unsure, and a real face may go on reacting."}, {"member": "Rh(acac)(cod)", "note": "No temperature can be given in rev-vdW-DF2, r²SCAN+rVV10, optB88-vdW and RPBE. In the model all sites are alike, and each fragment and top has the best place that was found, so on this face every site can act as the step's edge, and the terraces have no paths of their own. As the precursor lands, a ligand already lets go of much of its hold on the metal, so its binding includes that, and its first barriers aren't those of the whole molecule. Whether a search finds such a form is partly chance, and can make similar precursors' binding differ by over 2 eV. The precursor's carbon has no sink in the model's main runs, so any that stays shuts the face, and limits the growth by assumption. A lack of deposition by the precursor alone, or a window's upper end, is therefore no sign that it's stable. In the other limit, if its carbon can also become graphite with no barrier, which may be too easy, the precursor alone first goes on depositing at 275 °C in rev-vdW-DF2. Only bare C atoms and chains become graphite, so any other fragments can jam the face, and delay that by over 100 K. Near or below the simulated amounts of O*, DFT's layers rebuild the face or react, so their saturation is unsure, and a real face may go on reacting."}, {"member": "Rh(acac)3", "note": "No temperature can be given in rev-vdW-DF2, r²SCAN+rVV10, optB88-vdW and RPBE. In the model all sites are alike, and each fragment and top has the best place that was found, so on this face every site can act as the step's edge, and the terraces have no paths of their own. The precursor's carbon has no sink in the model's main runs, so any that stays shuts the face, and limits the growth by assumption. A lack of deposition by the precursor alone, or a window's upper end, is therefore no sign that it's stable. Only bare C atoms and chains become graphite, so any other fragments can jam the face, and delay that by over 100 K. Near or below the simulated amounts of C* and O*, DFT's layers rebuild the face or react, so their saturation is unsure, and a real face may go on reacting."}, {"member": "Rh(cod)Cp", "note": "No temperature can be given in rev-vdW-DF2, r²SCAN+rVV10, optB88-vdW and RPBE. In the model all sites are alike, and each fragment and top has the best place that was found, so on this face every site can act as the step's edge, and the terraces have no paths of their own. As the precursor lands, a ligand already lets go of much of its hold on the metal, so its binding includes that, and its first barriers aren't those of the whole molecule. Whether a search finds such a form is partly chance, and can make similar precursors' binding differ by over 2 eV. The precursor's carbon has no sink in the model's main runs, so any that stays shuts the face, and limits the growth by assumption. A lack of deposition by the precursor alone, or a window's upper end, is therefore no sign that it's stable. Only bare C atoms and chains become graphite, so any other fragments can jam the face, and delay that by over 100 K."}, {"member": "Rh(hfac)(CO)2", "note": "No temperature can be given in rev-vdW-DF2, r²SCAN+rVV10, optB88-vdW and RPBE. In the model all sites are alike, and each fragment and top has the best place that was found, so on this face every site can act as the step's edge, and the terraces have no paths of their own. As the precursor lands, a ligand already lets go of much of its hold on the metal, so its binding includes that, and its first barriers aren't those of the whole molecule. Whether a search finds such a form is partly chance, and can make similar precursors' binding differ by over 2 eV. The precursor's carbon has no sink in the model's main runs, so any that stays shuts the face, and limits the growth by assumption. A lack of deposition by the precursor alone, or a window's upper end, is therefore no sign that it's stable. In the other limit, if its carbon can also become graphite with no barrier, which may be too easy, the precursor alone still stops up to 650 °C in rev-vdW-DF2. Other residues, or fragments that don't reach bare C, can still shut the face, so that is no sign of stability either. Near or below the simulated amounts of O*, DFT's layers rebuild the face or react, so their saturation is unsure, and a real face may go on reacting."}, {"member": "RhCp(CO)2", "note": "No temperature can be given in rev-vdW-DF2, r²SCAN+rVV10, optB88-vdW and RPBE. With shared crowding, 698 K. In the model all sites are alike, and each fragment and top has the best place that was found, so on this face every site can act as the step's edge, and the terraces have no paths of their own. As the precursor lands, a ligand already lets go of much of its hold on the metal, so its binding includes that, and its first barriers aren't those of the whole molecule. Whether a search finds such a form is partly chance, and can make similar precursors' binding differ by over 2 eV. The precursor's carbon has no sink in the model's main runs, so any that stays shuts the face, and limits the growth by assumption. A lack of deposition by the precursor alone, or a window's upper end, is therefore no sign that it's stable. In the other limit, if its carbon can also become graphite with no barrier, which may be too easy, the precursor alone first goes on depositing at 350 °C in rev-vdW-DF2. Only bare C atoms and chains become graphite, so any other fragments can jam the face, and delay that by over 100 K. Near or below the simulated amounts of O*, DFT's layers rebuild the face or react, so their saturation is unsure, and a real face may go on reacting."}, {"member": "[RhCl(CO)2]2", "note": "In the model all sites are alike, and each fragment and top has the best place that was found, so on this face every site can act as the step's edge, and the terraces have no paths of their own. The precursor's carbon has no sink in the model's main runs, so any that stays shuts the face, and limits the growth by assumption. A lack of deposition by the precursor alone, or a window's upper end, is therefore no sign that it's stable. Only bare C atoms and chains become graphite, so any other fragments can jam the face, and delay that by over 100 K. RhCl3 (which is assumed to be as volatile as RhI3) leaves as fast as its vapour pressure in the model allows at 475 to 575 °C in rev-vdW-DF2; 550 to 650 °C in r²SCAN+rVV10; 525 to 650 °C in optB88-vdW. That rate is an upper bound, and the pressure can be several powers of ten off, so any etching, onset or end of growth there is unsure.", "rev-vdW-DF2": 448.0, "r²SCAN+rVV10": 498.0, "optB88-vdW": 473.0, "RPBE": 423.0}, {"member": "[RhCl(PF3)2]2", "note": "In the model all sites are alike, and each fragment and top has the best place that was found, so on this face every site can act as the step's edge, and the terraces have no paths of their own. RhCl3 (which is assumed to be as volatile as RhI3) leaves as fast as its vapour pressure in the model allows at 550 to 625 °C in r²SCAN+rVV10; 525 to 550 °C in optB88-vdW. That rate is an upper bound, and the pressure can be several powers of ten off, so any etching, onset or end of growth there is unsure.", "rev-vdW-DF2": 573.0, "r²SCAN+rVV10": 648.0, "optB88-vdW": 573.0, "RPBE": 523.0}], "agreement": {"margin": 25.0, "all methods but RPBE": {"on_each_member's_sign": {"agree": 4, "disagree": 0}, "on_each_pair's_order": {"agree": 4, "disagree": 0, "too_close_to_tell": 2}}, "all methods": {"on_each_member's_sign": {"agree": 4, "disagree": 0}, "on_each_pair's_order": {"agree": 4, "disagree": 0, "too_close_to_tell": 2}}, "optB88-vdW against rev-vdW-DF2": {"on_each_member's_sign": {"agree": 4, "disagree": 0}, "on_each_pair's_order": {"agree": 4, "disagree": 0, "too_close_to_tell": 2}, "mean_difference": -68.8, "mean_absolute_difference_as_percent_of_the_mean_size": 14.8, "mean_absolute_difference_in_changes_between_members_as_percent_of_their_mean_size": 76.3}, "r²SCAN+rVV10 against rev-vdW-DF2": {"on_each_member's_sign": {"agree": 3, "disagree": 0}, "on_each_pair's_order": {"agree": 3, "disagree": 0}, "mean_difference": 50.0, "mean_absolute_difference_as_percent_of_the_mean_size": 8.6, "mean_absolute_difference_in_changes_between_members_as_percent_of_their_mean_size": 18.2}, "RPBE against rev-vdW-DF2": {"on_each_member's_sign": {"agree": 3, "disagree": 0}, "on_each_pair's_order": {"agree": 3, "disagree": 0}, "mean_difference": -25.0, "mean_absolute_difference_as_percent_of_the_mean_size": 4.3, "mean_absolute_difference_in_changes_between_members_as_percent_of_their_mean_size": 18.2}}}, {"quantity": "the lowest temperature at which one dose of the precursor by itself leaves a C atom a nm² in broken ligands, in K", "methods_and_checks": ["Our own mean-field simulations of thermal ALD on one face of the film, every 25 °C from 50 to 650 °C, with rate constants from plane-wave DFT: rev-vdW-DF2's structures and vibrations, and each functional's single points. Doses are 10 Pa of the precursor for 2 s and 100 Pa of each co-reactant for 10 s. optB88-vdW is close kin to rev-vdW-DF2, and RPBE has no dispersion, which can give a molecule a false barrier to landing. The model has only the film's own surface and buries free carbon only where a quantity says so, so it can miss the decomposition that ends a real window. It assumes that by-products never return, so that an uphill cycle can run, that a dose of Si or B limits itself, and that just one layer of a compound film can react in a cycle, and mixes freely. It also assumes that H and a co-reactant's own species don't crowd the precursor's, though in DFT's layers they do. Many windows rest on that, so a note gives rev-vdW-DF2's value with shared crowding where it differs. Each cycle has its own list of steps, whose choice can change a carbon-bearing precursor's growth hundreds of times, and decide whether there is any. A full layer can jam, since a step's products need their whole size in it, which can give a false lack of growth. Growth counts as the film's where it's near its composition, the precursor doesn't go on depositing with its residues, and no one foreign solid stays favoured, with over one atom a nm² of its foreign elements on the face, through all the doses (in unlimited growth, the precursor's) of the last cycle, or of most of the last ones where they swing. One usually is after some dose, so a real film may be impure. Growth doesn't count as self-limited where a longer dose of the precursor, or of a co-reactant with Al or Zn, was found to raise the deposit steeply, to several layers. All four functionals put every checked deposition from a halide, a carbonyl or RuO4 too far uphill, by about half of its enthalpy's mean size, so a lack of growth, or etching, may be false even where they agree. This model missed our pass mark against published processes (70% of each outcome right, and temperatures within 50 K, better than guessing their median and 75% in order). So did an earlier version, whose cases guided its changes. It ran at its own doses, on flat faces, and is fitted to no case, but wasn't built blind to any. Growth counted, self-limited or not, at any temperature that the paper tried, unless one foreign solid stayed favoured. The figures are rev-vdW-DF2's. Its new cases are too few for a pass. Of 6 processes that grew the metal, it grew it in 3, but all of those are just old cases with one more dose. In 6 that grew an oxide or a nitride, it grew no metal, but nothing else either. For 7 precursors, its temperatures of decomposition were a mean 219 K from the published ones (42% of the absolute temperature; +162 K with its sign), or 120 K (23%; +40 K) if their carbon can become graphite, against 85 K for guessing their median. Many of the published ones are only upper bounds, and one is disputed. On the old cases, which are no test of the changes, it grew the metal in 19 of the 24 that did (RPBE in 4, and rev-vdW-DF2 in 2 if every adsorbate crowds every other), and wrongly in 3 of the 11 that didn't. It was off by 78 K (16%; +58 K) in 18 lowest reported temperatures of growth, against 47 K for guessing, and by 267 K (50%; +255 K) in 8 of decomposition, or 126 K (24%; +37 K) with graphite, against 86 K. Temperatures outside 50 to 650 °C count as those ends, and without graphite 9 of the 15 precursors didn't decompose below 650 °C. Most of the processes that grew the metal burn the ligands of Ru, Rh or Ir, and none confirms the model's growth from a chloride, or of a silicide or an aluminide. The model also missed our pass mark on published processes for Co, Cu, Ni, Pt, W and four nitrides, with no silicide or aluminide among them. They were listed beforehand, but the model was then changed after runs on closely related cycles, and a few weren't calculated. In rev-vdW-DF2 it grew the metal in 13 of 15 that did (7 if every adsorbate crowds every other, and 4 in RPBE), though two of those were only a Cu precursor's own decomposition. The count stayed at 13 until more of nitrogen's steps were added, which made it 14, but that came after these results had been seen, so the gain is no test. It grew the metal in just 2 of 12 more that had been set aside as poorer tests. It grew a conducting nitride in 2 of 10 that did, and only from 450 °C. Of 28 that gave an oxide, another nitride or nothing, it wrongly grew the conductor in 11 (4 with that crowding), and nothing in 14. With O₂ or O₃ as the only co-reactant, all 12 processes of Co, Cu, Ni and W really gave oxides, but it gave the metal in 7. It was off by a mean 122 K (23% of the absolute temperature; +89 K with its sign) in 11 lowest reported temperatures of growth, most of all on the nitrides, against 79 K for guessing their median. In 11 temperatures of decomposition, many only bounds and none on Cu or Ni, it was off by 264 K (51%; +264 K), or 135 K (26%; +84 K) with graphite, against 66 K. Those figures count as 650 °C the 2 that didn't grow below that, and the 7 that didn't decompose (1 with graphite)."], "members": [{"member": "Rh(C2H4)2(acac)", "note": "None up to 923 K in RPBE. Perhaps lower in rev-vdW-DF2, r²SCAN+rVV10 and optB88-vdW. In the model all sites are alike, and each fragment and top has the best place that was found, so on this face every site can act as the step's edge, and the terraces have no paths of their own. The precursor's carbon has no sink in the model's main runs, so any that stays shuts the face, and limits the growth by assumption. A lack of deposition by the precursor alone, or a window's upper end, is therefore no sign that it's stable. Only bare C atoms and chains become graphite, so any other fragments can jam the face, and delay that by over 100 K. Near or below the simulated amounts of C* and O*, DFT's layers rebuild the face or react, so their saturation is unsure, and a real face may go on reacting.", "rev-vdW-DF2": 323.0, "r²SCAN+rVV10": 323.0, "optB88-vdW": 323.0}, {"member": "Rh(C2H4)2Cp", "note": "Perhaps lower in rev-vdW-DF2, r²SCAN+rVV10, optB88-vdW and RPBE. In the model all sites are alike, and each fragment and top has the best place that was found, so on this face every site can act as the step's edge, and the terraces have no paths of their own. As the precursor lands, a ligand already lets go of much of its hold on the metal, so its binding includes that, and its first barriers aren't those of the whole molecule. Whether a search finds such a form is partly chance, and can make similar precursors' binding differ by over 2 eV. The precursor's carbon has no sink in the model's main runs, so any that stays shuts the face, and limits the growth by assumption. A lack of deposition by the precursor alone, or a window's upper end, is therefore no sign that it's stable. Only bare C atoms and chains become graphite, so any other fragments can jam the face, and delay that by over 100 K.", "rev-vdW-DF2": 323.0, "r²SCAN+rVV10": 323.0, "optB88-vdW": 323.0, "RPBE": 323.0}, {"member": "Rh(CH2CHCH2)(CO)2", "note": "Perhaps lower in rev-vdW-DF2, r²SCAN+rVV10, optB88-vdW and RPBE. In the model all sites are alike, and each fragment and top has the best place that was found, so on this face every site can act as the step's edge, and the terraces have no paths of their own. As the precursor lands, a ligand already lets go of much of its hold on the metal, so its binding includes that, and its first barriers aren't those of the whole molecule. Whether a search finds such a form is partly chance, and can make similar precursors' binding differ by over 2 eV. The precursor's carbon has no sink in the model's main runs, so any that stays shuts the face, and limits the growth by assumption. A lack of deposition by the precursor alone, or a window's upper end, is therefore no sign that it's stable. Only bare C atoms and chains become graphite, so any other fragments can jam the face, and delay that by over 100 K.", "rev-vdW-DF2": 323.0, "r²SCAN+rVV10": 323.0, "optB88-vdW": 323.0, "RPBE": 323.0}, {"member": "Rh(CH2CHCH2)3", "note": "Perhaps lower in rev-vdW-DF2, r²SCAN+rVV10, optB88-vdW and RPBE. In the model all sites are alike, and each fragment and top has the best place that was found, so on this face every site can act as the step's edge, and the terraces have no paths of their own. As the precursor lands, a ligand already lets go of much of its hold on the metal, so its binding includes that, and its first barriers aren't those of the whole molecule. Whether a search finds such a form is partly chance, and can make similar precursors' binding differ by over 2 eV. The precursor's carbon has no sink in the model's main runs, so any that stays shuts the face, and limits the growth by assumption. A lack of deposition by the precursor alone, or a window's upper end, is therefore no sign that it's stable. In the other limit, if its carbon can also become graphite with no barrier, which may be too easy, the precursor alone first goes on depositing at 225 °C in rev-vdW-DF2. Only bare C atoms and chains become graphite, so any other fragments can jam the face, and delay that by over 100 K.", "rev-vdW-DF2": 323.0, "r²SCAN+rVV10": 323.0, "optB88-vdW": 323.0, "RPBE": 323.0}, {"member": "Rh(CH2CHCHCH2)Cp", "note": "Perhaps lower in rev-vdW-DF2, r²SCAN+rVV10 and optB88-vdW. In the model all sites are alike, and each fragment and top has the best place that was found, so on this face every site can act as the step's edge, and the terraces have no paths of their own. As the precursor lands, a ligand already lets go of much of its hold on the metal, so its binding includes that, and its first barriers aren't those of the whole molecule. Whether a search finds such a form is partly chance, and can make similar precursors' binding differ by over 2 eV. The precursor's carbon has no sink in the model's main runs, so any that stays shuts the face, and limits the growth by assumption. A lack of deposition by the precursor alone, or a window's upper end, is therefore no sign that it's stable. Only bare C atoms and chains become graphite, so any other fragments can jam the face, and delay that by over 100 K.", "rev-vdW-DF2": 323.0, "r²SCAN+rVV10": 323.0, "optB88-vdW": 323.0, "RPBE": 348.0}, {"member": "Rh(EtCp)(chd)", "note": "Perhaps lower in rev-vdW-DF2, r²SCAN+rVV10, optB88-vdW and RPBE. At 100 °C in RPBE the deposit rises in step with the precursor's dose, though the precursor alone deposits almost nothing. That run has only the shared steps, and may crowd the precursor's own O, N or Si differently, so either result may be false. In the model all sites are alike, and each fragment and top has the best place that was found, so on this face every site can act as the step's edge, and the terraces have no paths of their own. As the precursor lands, a ligand already lets go of much of its hold on the metal, so its binding includes that, and its first barriers aren't those of the whole molecule. Whether a search finds such a form is partly chance, and can make similar precursors' binding differ by over 2 eV. The precursor's carbon has no sink in the model's main runs, so any that stays shuts the face, and limits the growth by assumption. A lack of deposition by the precursor alone, or a window's upper end, is therefore no sign that it's stable. In the other limit, if its carbon can also become graphite with no barrier, which may be too easy, the precursor alone first goes on depositing at 275 °C in rev-vdW-DF2. Only bare C atoms and chains become graphite, so any other fragments can jam the face, and delay that by over 100 K.", "rev-vdW-DF2": 323.0, "r²SCAN+rVV10": 323.0, "optB88-vdW": 323.0, "RPBE": 323.0}, {"member": "Rh(EtCp)(cod)", "note": "None up to 923 K in RPBE. Perhaps lower in rev-vdW-DF2, r²SCAN+rVV10 and optB88-vdW. In the model all sites are alike, and each fragment and top has the best place that was found, so on this face every site can act as the step's edge, and the terraces have no paths of their own. As the precursor lands, a ligand already lets go of much of its hold on the metal, so its binding includes that, and its first barriers aren't those of the whole molecule. Whether a search finds such a form is partly chance, and can make similar precursors' binding differ by over 2 eV. The precursor's carbon has no sink in the model's main runs, so any that stays shuts the face, and limits the growth by assumption. A lack of deposition by the precursor alone, or a window's upper end, is therefore no sign that it's stable. In the other limit, if its carbon can also become graphite with no barrier, which may be too easy, the precursor alone first goes on depositing at 275 °C in rev-vdW-DF2. Only bare C atoms and chains become graphite, so any other fragments can jam the face, and delay that by over 100 K.", "rev-vdW-DF2": 323.0, "r²SCAN+rVV10": 323.0, "optB88-vdW": 323.0}, {"member": "Rh(MeCp)(chd)", "note": "Perhaps lower in rev-vdW-DF2, r²SCAN+rVV10, optB88-vdW and RPBE. At 125 °C in rev-vdW-DF2; 475 °C in optB88-vdW the deposit rises in step with the precursor's dose, though the precursor alone deposits almost nothing. That run has only the shared steps, and may crowd the precursor's own O, N or Si differently, so either result may be false. In the model all sites are alike, and each fragment and top has the best place that was found, so on this face every site can act as the step's edge, and the terraces have no paths of their own. As the precursor lands, a ligand already lets go of much of its hold on the metal, so its binding includes that, and its first barriers aren't those of the whole molecule. Whether a search finds such a form is partly chance, and can make similar precursors' binding differ by over 2 eV. The precursor's carbon has no sink in the model's main runs, so any that stays shuts the face, and limits the growth by assumption. A lack of deposition by the precursor alone, or a window's upper end, is therefore no sign that it's stable. In the other limit, if its carbon can also become graphite with no barrier, which may be too easy, the precursor alone first goes on depositing at 100 °C in rev-vdW-DF2. Only bare C atoms and chains become graphite, so any other fragments can jam the face, and delay that by over 100 K.", "rev-vdW-DF2": 323.0, "r²SCAN+rVV10": 323.0, "optB88-vdW": 323.0, "RPBE": 323.0}, {"member": "Rh(acac)(CO)2", "note": "Perhaps lower in rev-vdW-DF2, r²SCAN+rVV10, optB88-vdW and RPBE. In the model all sites are alike, and each fragment and top has the best place that was found, so on this face every site can act as the step's edge, and the terraces have no paths of their own. As the precursor lands, a ligand already lets go of much of its hold on the metal, so its binding includes that, and its first barriers aren't those of the whole molecule. Whether a search finds such a form is partly chance, and can make similar precursors' binding differ by over 2 eV. The precursor's carbon has no sink in the model's main runs, so any that stays shuts the face, and limits the growth by assumption. A lack of deposition by the precursor alone, or a window's upper end, is therefore no sign that it's stable. In the other limit, if its carbon can also become graphite with no barrier, which may be too easy, the precursor alone first goes on depositing at 125 °C in rev-vdW-DF2. Only bare C atoms and chains become graphite, so any other fragments can jam the face, and delay that by over 100 K. Near or below the simulated amounts of C* and O*, DFT's layers rebuild the face or react, so their saturation is unsure, and a real face may go on reacting.", "rev-vdW-DF2": 323.0, "r²SCAN+rVV10": 323.0, "optB88-vdW": 323.0, "RPBE": 323.0}, {"member": "Rh(acac)(cod)", "note": "Perhaps lower in rev-vdW-DF2, r²SCAN+rVV10, optB88-vdW and RPBE. In the model all sites are alike, and each fragment and top has the best place that was found, so on this face every site can act as the step's edge, and the terraces have no paths of their own. As the precursor lands, a ligand already lets go of much of its hold on the metal, so its binding includes that, and its first barriers aren't those of the whole molecule. Whether a search finds such a form is partly chance, and can make similar precursors' binding differ by over 2 eV. The precursor's carbon has no sink in the model's main runs, so any that stays shuts the face, and limits the growth by assumption. A lack of deposition by the precursor alone, or a window's upper end, is therefore no sign that it's stable. In the other limit, if its carbon can also become graphite with no barrier, which may be too easy, the precursor alone first goes on depositing at 275 °C in rev-vdW-DF2. Only bare C atoms and chains become graphite, so any other fragments can jam the face, and delay that by over 100 K. Near or below the simulated amounts of O*, DFT's layers rebuild the face or react, so their saturation is unsure, and a real face may go on reacting.", "rev-vdW-DF2": 323.0, "r²SCAN+rVV10": 323.0, "optB88-vdW": 323.0, "RPBE": 323.0}, {"member": "Rh(acac)3", "note": "None up to 923 K in RPBE. Perhaps lower in rev-vdW-DF2, r²SCAN+rVV10 and optB88-vdW. In the model all sites are alike, and each fragment and top has the best place that was found, so on this face every site can act as the step's edge, and the terraces have no paths of their own. The precursor's carbon has no sink in the model's main runs, so any that stays shuts the face, and limits the growth by assumption. A lack of deposition by the precursor alone, or a window's upper end, is therefore no sign that it's stable. Only bare C atoms and chains become graphite, so any other fragments can jam the face, and delay that by over 100 K. Near or below the simulated amounts of C* and O*, DFT's layers rebuild the face or react, so their saturation is unsure, and a real face may go on reacting.", "rev-vdW-DF2": 323.0, "r²SCAN+rVV10": 323.0, "optB88-vdW": 323.0}, {"member": "Rh(cod)Cp", "note": "None up to 923 K in RPBE. Perhaps lower in rev-vdW-DF2, r²SCAN+rVV10 and optB88-vdW. In the model all sites are alike, and each fragment and top has the best place that was found, so on this face every site can act as the step's edge, and the terraces have no paths of their own. As the precursor lands, a ligand already lets go of much of its hold on the metal, so its binding includes that, and its first barriers aren't those of the whole molecule. Whether a search finds such a form is partly chance, and can make similar precursors' binding differ by over 2 eV. The precursor's carbon has no sink in the model's main runs, so any that stays shuts the face, and limits the growth by assumption. A lack of deposition by the precursor alone, or a window's upper end, is therefore no sign that it's stable. Only bare C atoms and chains become graphite, so any other fragments can jam the face, and delay that by over 100 K.", "rev-vdW-DF2": 323.0, "r²SCAN+rVV10": 323.0, "optB88-vdW": 323.0}, {"member": "Rh(hfac)(CO)2", "note": "Perhaps lower in rev-vdW-DF2, r²SCAN+rVV10, optB88-vdW and RPBE. In the model all sites are alike, and each fragment and top has the best place that was found, so on this face every site can act as the step's edge, and the terraces have no paths of their own. As the precursor lands, a ligand already lets go of much of its hold on the metal, so its binding includes that, and its first barriers aren't those of the whole molecule. Whether a search finds such a form is partly chance, and can make similar precursors' binding differ by over 2 eV. The precursor's carbon has no sink in the model's main runs, so any that stays shuts the face, and limits the growth by assumption. A lack of deposition by the precursor alone, or a window's upper end, is therefore no sign that it's stable. In the other limit, if its carbon can also become graphite with no barrier, which may be too easy, the precursor alone still stops up to 650 °C in rev-vdW-DF2. Other residues, or fragments that don't reach bare C, can still shut the face, so that is no sign of stability either. Near or below the simulated amounts of O*, DFT's layers rebuild the face or react, so their saturation is unsure, and a real face may go on reacting.", "rev-vdW-DF2": 323.0, "r²SCAN+rVV10": 323.0, "optB88-vdW": 323.0, "RPBE": 323.0}, {"member": "RhCp(CO)2", "note": "Perhaps lower in rev-vdW-DF2, r²SCAN+rVV10 and optB88-vdW. In the model all sites are alike, and each fragment and top has the best place that was found, so on this face every site can act as the step's edge, and the terraces have no paths of their own. As the precursor lands, a ligand already lets go of much of its hold on the metal, so its binding includes that, and its first barriers aren't those of the whole molecule. Whether a search finds such a form is partly chance, and can make similar precursors' binding differ by over 2 eV. The precursor's carbon has no sink in the model's main runs, so any that stays shuts the face, and limits the growth by assumption. A lack of deposition by the precursor alone, or a window's upper end, is therefore no sign that it's stable. In the other limit, if its carbon can also become graphite with no barrier, which may be too easy, the precursor alone first goes on depositing at 350 °C in rev-vdW-DF2. Only bare C atoms and chains become graphite, so any other fragments can jam the face, and delay that by over 100 K. Near or below the simulated amounts of O*, DFT's layers rebuild the face or react, so their saturation is unsure, and a real face may go on reacting.", "rev-vdW-DF2": 323.0, "r²SCAN+rVV10": 323.0, "optB88-vdW": 323.0, "RPBE": 373.0}, {"member": "[RhCl(CO)2]2", "note": "None up to 923 K in rev-vdW-DF2, r²SCAN+rVV10, optB88-vdW and RPBE. In the model all sites are alike, and each fragment and top has the best place that was found, so on this face every site can act as the step's edge, and the terraces have no paths of their own. The precursor's carbon has no sink in the model's main runs, so any that stays shuts the face, and limits the growth by assumption. A lack of deposition by the precursor alone, or a window's upper end, is therefore no sign that it's stable. Only bare C atoms and chains become graphite, so any other fragments can jam the face, and delay that by over 100 K. RhCl3 (which is assumed to be as volatile as RhI3) leaves as fast as its vapour pressure in the model allows at 475 to 575 °C in rev-vdW-DF2; 550 to 650 °C in r²SCAN+rVV10; 525 to 650 °C in optB88-vdW. That rate is an upper bound, and the pressure can be several powers of ten off, so any etching, onset or end of growth there is unsure."}], "agreement": {"margin": 25.0, "all methods but RPBE": {"on_each_member's_sign": {"agree": 14, "disagree": 0}, "on_each_pair's_order": {"agree": 0, "disagree": 0, "too_close_to_tell": 91}}, "all methods": {"on_each_member's_sign": {"agree": 14, "disagree": 0}, "on_each_pair's_order": {"agree": 0, "disagree": 0, "too_close_to_tell": 91}}, "r²SCAN+rVV10 against rev-vdW-DF2": {"on_each_member's_sign": {"agree": 14, "disagree": 0}, "on_each_pair's_order": {"agree": 0, "disagree": 0, "too_close_to_tell": 91}, "mean_difference": 0.0, "mean_absolute_difference_as_percent_of_the_mean_size": 0.0, "mean_absolute_difference_in_changes_between_members_as_percent_of_their_mean_size": null}, "optB88-vdW against rev-vdW-DF2": {"on_each_member's_sign": {"agree": 14, "disagree": 0}, "on_each_pair's_order": {"agree": 0, "disagree": 0, "too_close_to_tell": 91}, "mean_difference": 0.0, "mean_absolute_difference_as_percent_of_the_mean_size": 0.0, "mean_absolute_difference_in_changes_between_members_as_percent_of_their_mean_size": null}, "RPBE against rev-vdW-DF2": {"on_each_member's_sign": {"agree": 10, "disagree": 0}, "on_each_pair's_order": {"agree": 0, "disagree": 0, "too_close_to_tell": 45}, "mean_difference": 7.5, "mean_absolute_difference_as_percent_of_the_mean_size": 2.3, "mean_absolute_difference_in_changes_between_members_as_percent_of_their_mean_size": null}}}, {"quantity": "the lowest temperature at which the precursor by itself goes on depositing if its carbon can also become graphite with no barrier, in K", "methods_and_checks": ["Our own mean-field simulations of thermal ALD on one face of the film, every 25 °C from 50 to 650 °C, with rate constants from plane-wave DFT: rev-vdW-DF2's structures and vibrations, and each functional's single points. Doses are 10 Pa of the precursor for 2 s and 100 Pa of each co-reactant for 10 s. optB88-vdW is close kin to rev-vdW-DF2, and RPBE has no dispersion, which can give a molecule a false barrier to landing. The model has only the film's own surface and buries free carbon only where a quantity says so, so it can miss the decomposition that ends a real window. It assumes that by-products never return, so that an uphill cycle can run, that a dose of Si or B limits itself, and that just one layer of a compound film can react in a cycle, and mixes freely. It also assumes that H and a co-reactant's own species don't crowd the precursor's, though in DFT's layers they do. Many windows rest on that, so a note gives rev-vdW-DF2's value with shared crowding where it differs. Each cycle has its own list of steps, whose choice can change a carbon-bearing precursor's growth hundreds of times, and decide whether there is any. A full layer can jam, since a step's products need their whole size in it, which can give a false lack of growth. Growth counts as the film's where it's near its composition, the precursor doesn't go on depositing with its residues, and no one foreign solid stays favoured, with over one atom a nm² of its foreign elements on the face, through all the doses (in unlimited growth, the precursor's) of the last cycle, or of most of the last ones where they swing. One usually is after some dose, so a real film may be impure. Growth doesn't count as self-limited where a longer dose of the precursor, or of a co-reactant with Al or Zn, was found to raise the deposit steeply, to several layers. All four functionals put every checked deposition from a halide, a carbonyl or RuO4 too far uphill, by about half of its enthalpy's mean size, so a lack of growth, or etching, may be false even where they agree. This model missed our pass mark against published processes (70% of each outcome right, and temperatures within 50 K, better than guessing their median and 75% in order). So did an earlier version, whose cases guided its changes. It ran at its own doses, on flat faces, and is fitted to no case, but wasn't built blind to any. Growth counted, self-limited or not, at any temperature that the paper tried, unless one foreign solid stayed favoured. The figures are rev-vdW-DF2's. Its new cases are too few for a pass. Of 6 processes that grew the metal, it grew it in 3, but all of those are just old cases with one more dose. In 6 that grew an oxide or a nitride, it grew no metal, but nothing else either. For 7 precursors, its temperatures of decomposition were a mean 219 K from the published ones (42% of the absolute temperature; +162 K with its sign), or 120 K (23%; +40 K) if their carbon can become graphite, against 85 K for guessing their median. Many of the published ones are only upper bounds, and one is disputed. On the old cases, which are no test of the changes, it grew the metal in 19 of the 24 that did (RPBE in 4, and rev-vdW-DF2 in 2 if every adsorbate crowds every other), and wrongly in 3 of the 11 that didn't. It was off by 78 K (16%; +58 K) in 18 lowest reported temperatures of growth, against 47 K for guessing, and by 267 K (50%; +255 K) in 8 of decomposition, or 126 K (24%; +37 K) with graphite, against 86 K. Temperatures outside 50 to 650 °C count as those ends, and without graphite 9 of the 15 precursors didn't decompose below 650 °C. Most of the processes that grew the metal burn the ligands of Ru, Rh or Ir, and none confirms the model's growth from a chloride, or of a silicide or an aluminide. The model also missed our pass mark on published processes for Co, Cu, Ni, Pt, W and four nitrides, with no silicide or aluminide among them. They were listed beforehand, but the model was then changed after runs on closely related cycles, and a few weren't calculated. In rev-vdW-DF2 it grew the metal in 13 of 15 that did (7 if every adsorbate crowds every other, and 4 in RPBE), though two of those were only a Cu precursor's own decomposition. The count stayed at 13 until more of nitrogen's steps were added, which made it 14, but that came after these results had been seen, so the gain is no test. It grew the metal in just 2 of 12 more that had been set aside as poorer tests. It grew a conducting nitride in 2 of 10 that did, and only from 450 °C. Of 28 that gave an oxide, another nitride or nothing, it wrongly grew the conductor in 11 (4 with that crowding), and nothing in 14. With O₂ or O₃ as the only co-reactant, all 12 processes of Co, Cu, Ni and W really gave oxides, but it gave the metal in 7. It was off by a mean 122 K (23% of the absolute temperature; +89 K with its sign) in 11 lowest reported temperatures of growth, most of all on the nitrides, against 79 K for guessing their median. In 11 temperatures of decomposition, many only bounds and none on Cu or Ni, it was off by 264 K (51%; +264 K), or 135 K (26%; +84 K) with graphite, against 66 K. Those figures count as 650 °C the 2 that didn't grow below that, and the 7 that didn't decompose (1 with graphite)."], "members": [{"member": "Rh(C2H4)2(acac)", "note": "No temperature can be given in RPBE. In the model all sites are alike, and each fragment and top has the best place that was found, so on this face every site can act as the step's edge, and the terraces have no paths of their own. The precursor's carbon has no sink in the model's main runs, so any that stays shuts the face, and limits the growth by assumption. A lack of deposition by the precursor alone, or a window's upper end, is therefore no sign that it's stable. Only bare C atoms and chains become graphite, so any other fragments can jam the face, and delay that by over 100 K. Near or below the simulated amounts of C* and O*, DFT's layers rebuild the face or react, so their saturation is unsure, and a real face may go on reacting.", "rev-vdW-DF2": 423.0, "r²SCAN+rVV10": 448.0, "optB88-vdW": 423.0}, {"member": "Rh(C2H4)2Cp", "note": "With shared crowding, 473 K. In the model all sites are alike, and each fragment and top has the best place that was found, so on this face every site can act as the step's edge, and the terraces have no paths of their own. As the precursor lands, a ligand already lets go of much of its hold on the metal, so its binding includes that, and its first barriers aren't those of the whole molecule. Whether a search finds such a form is partly chance, and can make similar precursors' binding differ by over 2 eV. The precursor's carbon has no sink in the model's main runs, so any that stays shuts the face, and limits the growth by assumption. A lack of deposition by the precursor alone, or a window's upper end, is therefore no sign that it's stable. Only bare C atoms and chains become graphite, so any other fragments can jam the face, and delay that by over 100 K.", "rev-vdW-DF2": 598.0, "r²SCAN+rVV10": 648.0, "optB88-vdW": 623.0, "RPBE": 448.0}, {"member": "Rh(CH2CHCH2)(CO)2", "note": "In the model all sites are alike, and each fragment and top has the best place that was found, so on this face every site can act as the step's edge, and the terraces have no paths of their own. As the precursor lands, a ligand already lets go of much of its hold on the metal, so its binding includes that, and its first barriers aren't those of the whole molecule. Whether a search finds such a form is partly chance, and can make similar precursors' binding differ by over 2 eV. The precursor's carbon has no sink in the model's main runs, so any that stays shuts the face, and limits the growth by assumption. A lack of deposition by the precursor alone, or a window's upper end, is therefore no sign that it's stable. Only bare C atoms and chains become graphite, so any other fragments can jam the face, and delay that by over 100 K.", "rev-vdW-DF2": 473.0, "r²SCAN+rVV10": 473.0, "optB88-vdW": 498.0, "RPBE": 448.0}, {"member": "Rh(CH2CHCH2)3", "note": "In the model all sites are alike, and each fragment and top has the best place that was found, so on this face every site can act as the step's edge, and the terraces have no paths of their own. As the precursor lands, a ligand already lets go of much of its hold on the metal, so its binding includes that, and its first barriers aren't those of the whole molecule. Whether a search finds such a form is partly chance, and can make similar precursors' binding differ by over 2 eV. The precursor's carbon has no sink in the model's main runs, so any that stays shuts the face, and limits the growth by assumption. A lack of deposition by the precursor alone, or a window's upper end, is therefore no sign that it's stable. In the other limit, if its carbon can also become graphite with no barrier, which may be too easy, the precursor alone first goes on depositing at 225 °C in rev-vdW-DF2. Only bare C atoms and chains become graphite, so any other fragments can jam the face, and delay that by over 100 K.", "rev-vdW-DF2": 498.0, "r²SCAN+rVV10": 498.0, "optB88-vdW": 523.0, "RPBE": 473.0}, {"member": "Rh(CH2CHCHCH2)Cp", "note": "With shared crowding, 473 K. In the model all sites are alike, and each fragment and top has the best place that was found, so on this face every site can act as the step's edge, and the terraces have no paths of their own. As the precursor lands, a ligand already lets go of much of its hold on the metal, so its binding includes that, and its first barriers aren't those of the whole molecule. Whether a search finds such a form is partly chance, and can make similar precursors' binding differ by over 2 eV. The precursor's carbon has no sink in the model's main runs, so any that stays shuts the face, and limits the growth by assumption. A lack of deposition by the precursor alone, or a window's upper end, is therefore no sign that it's stable. Only bare C atoms and chains become graphite, so any other fragments can jam the face, and delay that by over 100 K.", "rev-vdW-DF2": 598.0, "r²SCAN+rVV10": 648.0, "optB88-vdW": 623.0, "RPBE": 523.0}, {"member": "Rh(EtCp)(chd)", "note": "Perhaps lower in RPBE. At 100 °C in RPBE the deposit rises in step with the precursor's dose, though the precursor alone deposits almost nothing. That run has only the shared steps, and may crowd the precursor's own O, N or Si differently, so either result may be false. In the model all sites are alike, and each fragment and top has the best place that was found, so on this face every site can act as the step's edge, and the terraces have no paths of their own. As the precursor lands, a ligand already lets go of much of its hold on the metal, so its binding includes that, and its first barriers aren't those of the whole molecule. Whether a search finds such a form is partly chance, and can make similar precursors' binding differ by over 2 eV. The precursor's carbon has no sink in the model's main runs, so any that stays shuts the face, and limits the growth by assumption. A lack of deposition by the precursor alone, or a window's upper end, is therefore no sign that it's stable. In the other limit, if its carbon can also become graphite with no barrier, which may be too easy, the precursor alone first goes on depositing at 275 °C in rev-vdW-DF2. Only bare C atoms and chains become graphite, so any other fragments can jam the face, and delay that by over 100 K.", "rev-vdW-DF2": 548.0, "r²SCAN+rVV10": 573.0, "optB88-vdW": 548.0, "RPBE": 323.0}, {"member": "Rh(EtCp)(cod)", "note": "No temperature can be given in RPBE. In the model all sites are alike, and each fragment and top has the best place that was found, so on this face every site can act as the step's edge, and the terraces have no paths of their own. As the precursor lands, a ligand already lets go of much of its hold on the metal, so its binding includes that, and its first barriers aren't those of the whole molecule. Whether a search finds such a form is partly chance, and can make similar precursors' binding differ by over 2 eV. The precursor's carbon has no sink in the model's main runs, so any that stays shuts the face, and limits the growth by assumption. A lack of deposition by the precursor alone, or a window's upper end, is therefore no sign that it's stable. In the other limit, if its carbon can also become graphite with no barrier, which may be too easy, the precursor alone first goes on depositing at 275 °C in rev-vdW-DF2. Only bare C atoms and chains become graphite, so any other fragments can jam the face, and delay that by over 100 K.", "rev-vdW-DF2": 548.0, "r²SCAN+rVV10": 573.0, "optB88-vdW": 548.0}, {"member": "Rh(MeCp)(chd)", "note": "No temperature can be given in RPBE. Perhaps lower in optB88-vdW. With shared crowding, 323 K. At 125 °C in rev-vdW-DF2; 475 °C in optB88-vdW the deposit rises in step with the precursor's dose, though the precursor alone deposits almost nothing. That run has only the shared steps, and may crowd the precursor's own O, N or Si differently, so either result may be false. In the model all sites are alike, and each fragment and top has the best place that was found, so on this face every site can act as the step's edge, and the terraces have no paths of their own. As the precursor lands, a ligand already lets go of much of its hold on the metal, so its binding includes that, and its first barriers aren't those of the whole molecule. Whether a search finds such a form is partly chance, and can make similar precursors' binding differ by over 2 eV. The precursor's carbon has no sink in the model's main runs, so any that stays shuts the face, and limits the growth by assumption. A lack of deposition by the precursor alone, or a window's upper end, is therefore no sign that it's stable. In the other limit, if its carbon can also become graphite with no barrier, which may be too easy, the precursor alone first goes on depositing at 100 °C in rev-vdW-DF2. Only bare C atoms and chains become graphite, so any other fragments can jam the face, and delay that by over 100 K.", "rev-vdW-DF2": 373.0, "r²SCAN+rVV10": 548.0, "optB88-vdW": 323.0}, {"member": "Rh(acac)(CO)2", "note": "In the model all sites are alike, and each fragment and top has the best place that was found, so on this face every site can act as the step's edge, and the terraces have no paths of their own. As the precursor lands, a ligand already lets go of much of its hold on the metal, so its binding includes that, and its first barriers aren't those of the whole molecule. Whether a search finds such a form is partly chance, and can make similar precursors' binding differ by over 2 eV. The precursor's carbon has no sink in the model's main runs, so any that stays shuts the face, and limits the growth by assumption. A lack of deposition by the precursor alone, or a window's upper end, is therefore no sign that it's stable. In the other limit, if its carbon can also become graphite with no barrier, which may be too easy, the precursor alone first goes on depositing at 125 °C in rev-vdW-DF2. Only bare C atoms and chains become graphite, so any other fragments can jam the face, and delay that by over 100 K. Near or below the simulated amounts of C* and O*, DFT's layers rebuild the face or react, so their saturation is unsure, and a real face may go on reacting.", "rev-vdW-DF2": 398.0, "r²SCAN+rVV10": 423.0, "optB88-vdW": 423.0, "RPBE": 398.0}, {"member": "Rh(acac)(cod)", "note": "No temperature can be given in RPBE. In the model all sites are alike, and each fragment and top has the best place that was found, so on this face every site can act as the step's edge, and the terraces have no paths of their own. As the precursor lands, a ligand already lets go of much of its hold on the metal, so its binding includes that, and its first barriers aren't those of the whole molecule. Whether a search finds such a form is partly chance, and can make similar precursors' binding differ by over 2 eV. The precursor's carbon has no sink in the model's main runs, so any that stays shuts the face, and limits the growth by assumption. A lack of deposition by the precursor alone, or a window's upper end, is therefore no sign that it's stable. In the other limit, if its carbon can also become graphite with no barrier, which may be too easy, the precursor alone first goes on depositing at 275 °C in rev-vdW-DF2. Only bare C atoms and chains become graphite, so any other fragments can jam the face, and delay that by over 100 K. Near or below the simulated amounts of O*, DFT's layers rebuild the face or react, so their saturation is unsure, and a real face may go on reacting.", "rev-vdW-DF2": 548.0, "r²SCAN+rVV10": 623.0, "optB88-vdW": 523.0}, {"member": "Rh(acac)3", "note": "No temperature can be given in RPBE. In the model all sites are alike, and each fragment and top has the best place that was found, so on this face every site can act as the step's edge, and the terraces have no paths of their own. The precursor's carbon has no sink in the model's main runs, so any that stays shuts the face, and limits the growth by assumption. A lack of deposition by the precursor alone, or a window's upper end, is therefore no sign that it's stable. Only bare C atoms and chains become graphite, so any other fragments can jam the face, and delay that by over 100 K. Near or below the simulated amounts of C* and O*, DFT's layers rebuild the face or react, so their saturation is unsure, and a real face may go on reacting.", "rev-vdW-DF2": 473.0, "r²SCAN+rVV10": 523.0, "optB88-vdW": 473.0}, {"member": "Rh(cod)Cp", "note": "No temperature can be given in RPBE. With shared crowding, 598 K. In the model all sites are alike, and each fragment and top has the best place that was found, so on this face every site can act as the step's edge, and the terraces have no paths of their own. As the precursor lands, a ligand already lets go of much of its hold on the metal, so its binding includes that, and its first barriers aren't those of the whole molecule. Whether a search finds such a form is partly chance, and can make similar precursors' binding differ by over 2 eV. The precursor's carbon has no sink in the model's main runs, so any that stays shuts the face, and limits the growth by assumption. A lack of deposition by the precursor alone, or a window's upper end, is therefore no sign that it's stable. Only bare C atoms and chains become graphite, so any other fragments can jam the face, and delay that by over 100 K.", "rev-vdW-DF2": 573.0, "r²SCAN+rVV10": 623.0, "optB88-vdW": 598.0}, {"member": "Rh(hfac)(CO)2", "note": "No temperature can be given in rev-vdW-DF2, optB88-vdW and RPBE. In the model all sites are alike, and each fragment and top has the best place that was found, so on this face every site can act as the step's edge, and the terraces have no paths of their own. As the precursor lands, a ligand already lets go of much of its hold on the metal, so its binding includes that, and its first barriers aren't those of the whole molecule. Whether a search finds such a form is partly chance, and can make similar precursors' binding differ by over 2 eV. The precursor's carbon has no sink in the model's main runs, so any that stays shuts the face, and limits the growth by assumption. A lack of deposition by the precursor alone, or a window's upper end, is therefore no sign that it's stable. In the other limit, if its carbon can also become graphite with no barrier, which may be too easy, the precursor alone still stops up to 650 °C in rev-vdW-DF2. Other residues, or fragments that don't reach bare C, can still shut the face, so that is no sign of stability either. Near or below the simulated amounts of O*, DFT's layers rebuild the face or react, so their saturation is unsure, and a real face may go on reacting.", "r²SCAN+rVV10": 923.0}, {"member": "RhCp(CO)2", "note": "With shared crowding, 498 K. In the model all sites are alike, and each fragment and top has the best place that was found, so on this face every site can act as the step's edge, and the terraces have no paths of their own. As the precursor lands, a ligand already lets go of much of its hold on the metal, so its binding includes that, and its first barriers aren't those of the whole molecule. Whether a search finds such a form is partly chance, and can make similar precursors' binding differ by over 2 eV. The precursor's carbon has no sink in the model's main runs, so any that stays shuts the face, and limits the growth by assumption. A lack of deposition by the precursor alone, or a window's upper end, is therefore no sign that it's stable. In the other limit, if its carbon can also become graphite with no barrier, which may be too easy, the precursor alone first goes on depositing at 350 °C in rev-vdW-DF2. Only bare C atoms and chains become graphite, so any other fragments can jam the face, and delay that by over 100 K. Near or below the simulated amounts of O*, DFT's layers rebuild the face or react, so their saturation is unsure, and a real face may go on reacting.", "rev-vdW-DF2": 623.0, "r²SCAN+rVV10": 673.0, "optB88-vdW": 623.0, "RPBE": 573.0}, {"member": "[RhCl(CO)2]2", "note": "In the model all sites are alike, and each fragment and top has the best place that was found, so on this face every site can act as the step's edge, and the terraces have no paths of their own. The precursor's carbon has no sink in the model's main runs, so any that stays shuts the face, and limits the growth by assumption. A lack of deposition by the precursor alone, or a window's upper end, is therefore no sign that it's stable. Only bare C atoms and chains become graphite, so any other fragments can jam the face, and delay that by over 100 K. RhCl3 (which is assumed to be as volatile as RhI3) leaves as fast as its vapour pressure in the model allows at 475 to 575 °C in rev-vdW-DF2; 550 to 650 °C in r²SCAN+rVV10; 525 to 650 °C in optB88-vdW. That rate is an upper bound, and the pressure can be several powers of ten off, so any etching, onset or end of growth there is unsure.", "rev-vdW-DF2": 448.0, "r²SCAN+rVV10": 498.0, "optB88-vdW": 473.0, "RPBE": 423.0}], "agreement": {"margin": 25.0, "all methods but RPBE": {"on_each_member's_sign": {"agree": 14, "disagree": 0}, "on_each_pair's_order": {"agree": 56, "disagree": 5, "too_close_to_tell": 30}}, "all methods": {"on_each_member's_sign": {"agree": 14, "disagree": 0}, "on_each_pair's_order": {"agree": 49, "disagree": 9, "too_close_to_tell": 33}}, "rev-vdW-DF2 against r²SCAN+rVV10": {"on_each_member's_sign": {"agree": 14, "disagree": 0}, "on_each_pair's_order": {"agree": 61, "disagree": 4, "too_close_to_tell": 26}, "mean_difference": -46.4, "mean_absolute_difference_as_percent_of_the_mean_size": 8.4, "mean_absolute_difference_in_changes_between_members_as_percent_of_their_mean_size": 42.5}, "optB88-vdW against r²SCAN+rVV10": {"on_each_member's_sign": {"agree": 14, "disagree": 0}, "on_each_pair's_order": {"agree": 59, "disagree": 5, "too_close_to_tell": 27}, "mean_difference": -39.3, "mean_absolute_difference_as_percent_of_the_mean_size": 8.4, "mean_absolute_difference_in_changes_between_members_as_percent_of_their_mean_size": 60.3}, "RPBE against r²SCAN+rVV10": {"on_each_member's_sign": {"agree": 8, "disagree": 0}, "on_each_pair's_order": {"agree": 14, "disagree": 4, "too_close_to_tell": 10}, "mean_difference": -103.0, "mean_absolute_difference_as_percent_of_the_mean_size": 18.6, "mean_absolute_difference_in_changes_between_members_as_percent_of_their_mean_size": 88.1}}}, {"quantity": "the width of the film's window of self-limited growth up to 400 °C, in K (25 for each temperature in it)", "methods_and_checks": ["Our own mean-field simulations of thermal ALD on one face of the film, every 25 °C from 50 to 650 °C, with rate constants from plane-wave DFT: rev-vdW-DF2's structures and vibrations, and each functional's single points. Doses are 10 Pa of the precursor for 2 s and 100 Pa of each co-reactant for 10 s. optB88-vdW is close kin to rev-vdW-DF2, and RPBE has no dispersion, which can give a molecule a false barrier to landing. The model has only the film's own surface and buries free carbon only where a quantity says so, so it can miss the decomposition that ends a real window. It assumes that by-products never return, so that an uphill cycle can run, that a dose of Si or B limits itself, and that just one layer of a compound film can react in a cycle, and mixes freely. It also assumes that H and a co-reactant's own species don't crowd the precursor's, though in DFT's layers they do. Many windows rest on that, so a note gives rev-vdW-DF2's value with shared crowding where it differs. Each cycle has its own list of steps, whose choice can change a carbon-bearing precursor's growth hundreds of times, and decide whether there is any. A full layer can jam, since a step's products need their whole size in it, which can give a false lack of growth. Growth counts as the film's where it's near its composition, the precursor doesn't go on depositing with its residues, and no one foreign solid stays favoured, with over one atom a nm² of its foreign elements on the face, through all the doses (in unlimited growth, the precursor's) of the last cycle, or of most of the last ones where they swing. One usually is after some dose, so a real film may be impure. Growth doesn't count as self-limited where a longer dose of the precursor, or of a co-reactant with Al or Zn, was found to raise the deposit steeply, to several layers. All four functionals put every checked deposition from a halide, a carbonyl or RuO4 too far uphill, by about half of its enthalpy's mean size, so a lack of growth, or etching, may be false even where they agree. This model missed our pass mark against published processes (70% of each outcome right, and temperatures within 50 K, better than guessing their median and 75% in order). So did an earlier version, whose cases guided its changes. It ran at its own doses, on flat faces, and is fitted to no case, but wasn't built blind to any. Growth counted, self-limited or not, at any temperature that the paper tried, unless one foreign solid stayed favoured. The figures are rev-vdW-DF2's. Its new cases are too few for a pass. Of 6 processes that grew the metal, it grew it in 3, but all of those are just old cases with one more dose. In 6 that grew an oxide or a nitride, it grew no metal, but nothing else either. For 7 precursors, its temperatures of decomposition were a mean 219 K from the published ones (42% of the absolute temperature; +162 K with its sign), or 120 K (23%; +40 K) if their carbon can become graphite, against 85 K for guessing their median. Many of the published ones are only upper bounds, and one is disputed. On the old cases, which are no test of the changes, it grew the metal in 19 of the 24 that did (RPBE in 4, and rev-vdW-DF2 in 2 if every adsorbate crowds every other), and wrongly in 3 of the 11 that didn't. It was off by 78 K (16%; +58 K) in 18 lowest reported temperatures of growth, against 47 K for guessing, and by 267 K (50%; +255 K) in 8 of decomposition, or 126 K (24%; +37 K) with graphite, against 86 K. Temperatures outside 50 to 650 °C count as those ends, and without graphite 9 of the 15 precursors didn't decompose below 650 °C. Most of the processes that grew the metal burn the ligands of Ru, Rh or Ir, and none confirms the model's growth from a chloride, or of a silicide or an aluminide. The model also missed our pass mark on published processes for Co, Cu, Ni, Pt, W and four nitrides, with no silicide or aluminide among them. They were listed beforehand, but the model was then changed after runs on closely related cycles, and a few weren't calculated. In rev-vdW-DF2 it grew the metal in 13 of 15 that did (7 if every adsorbate crowds every other, and 4 in RPBE), though two of those were only a Cu precursor's own decomposition. The count stayed at 13 until more of nitrogen's steps were added, which made it 14, but that came after these results had been seen, so the gain is no test. It grew the metal in just 2 of 12 more that had been set aside as poorer tests. It grew a conducting nitride in 2 of 10 that did, and only from 450 °C. Of 28 that gave an oxide, another nitride or nothing, it wrongly grew the conductor in 11 (4 with that crowding), and nothing in 14. With O₂ or O₃ as the only co-reactant, all 12 processes of Co, Cu, Ni and W really gave oxides, but it gave the metal in 7. It was off by a mean 122 K (23% of the absolute temperature; +89 K with its sign) in 11 lowest reported temperatures of growth, most of all on the nitrides, against 79 K for guessing their median. In 11 temperatures of decomposition, many only bounds and none on Cu or Ni, it was off by 264 K (51%; +264 K), or 135 K (26%; +84 K) with graphite, against 66 K. Those figures count as 650 °C the 2 that didn't grow below that, and the 7 that didn't decompose (1 with graphite)."], "members": [{"member": "Rh(C2H4)2(acac)", "note": "With shared crowding, 275 K. The precursor's own deposition leaves 75 K of rev-vdW-DF2's window if its carbon can also become graphite with no barrier. The model keeps such atoms on top, for another dose to remove, so a real film may be less pure, or that solid. In the model all sites are alike, and each fragment and top has the best place that was found, so on this face every site can act as the step's edge, and the terraces have no paths of their own. The precursor's carbon has no sink in the model's main runs, so any that stays shuts the face, and limits the growth by assumption. A lack of deposition by the precursor alone, or a window's upper end, is therefore no sign that it's stable. Only bare C atoms and chains become graphite, so any other fragments can jam the face, and delay that by over 100 K. That rate is an upper bound, and the pressure can be several powers of ten off, so any etching, onset or end of growth there is unsure. At 50 °C in optB88-vdW the cycles don't settle, but swing, and their mean is given. Such swings need the model's uniform layer, and may not be real. Near or below the simulated amounts of C* and O*, DFT's layers rebuild the face or react, so their saturation is unsure, and a real face may go on reacting.", "rev-vdW-DF2": 350.0, "RPBE": 0.0}, {"member": "Rh(C2H4)2Cp", "note": "At 275 °C rev-vdW-DF2 favours solid C after Rh(C2H4)2Cp, by 1.01 eV an atom; and RhO2 after O3, by 1.03 eV an atom. The model keeps such atoms on top, for another dose to remove, so a real film may be less pure, or that solid. In the model all sites are alike, and each fragment and top has the best place that was found, so on this face every site can act as the step's edge, and the terraces have no paths of their own. As the precursor lands, a ligand already lets go of much of its hold on the metal, so its binding includes that, and its first barriers aren't those of the whole molecule. Whether a search finds such a form is partly chance, and can make similar precursors' binding differ by over 2 eV. The precursor's carbon has no sink in the model's main runs, so any that stays shuts the face, and limits the growth by assumption. A lack of deposition by the precursor alone, or a window's upper end, is therefore no sign that it's stable. Only bare C atoms and chains become graphite, so any other fragments can jam the face, and delay that by over 100 K. That rate is an upper bound, and the pressure can be several powers of ten off, so any etching, onset or end of growth there is unsure. Up to 400 °C the film is etched as RhO2 in only some functionals (400 °C in RPBE), so that may be their error. At 400 °C that gas's vapour pressure is about 1e-16 Pa in rev-vdW-DF2, 1e-21 Pa in r²SCAN+rVV10, 1e-17 Pa in optB88-vdW and 1e-4 Pa in RPBE. Near or below the simulated amounts of O*, DFT's layers rebuild the face or react, so their saturation is unsure, and a real face may go on reacting.", "optB88-vdW": 275.0, "RPBE": 275.0}, {"member": "Rh(CH2CHCH2)(CO)2", "note": "With shared crowding, 75 K. At 225 °C rev-vdW-DF2 favours solid C after Rh(CH2CHCH2)(CO)2, by 1.05 eV an atom; and RhO2 after O3, by 1.13 eV an atom. The model keeps such atoms on top, for another dose to remove, so a real film may be less pure, or that solid. In the model all sites are alike, and each fragment and top has the best place that was found, so on this face every site can act as the step's edge, and the terraces have no paths of their own. As the precursor lands, a ligand already lets go of much of its hold on the metal, so its binding includes that, and its first barriers aren't those of the whole molecule. Whether a search finds such a form is partly chance, and can make similar precursors' binding differ by over 2 eV. The precursor's carbon has no sink in the model's main runs, so any that stays shuts the face, and limits the growth by assumption. A lack of deposition by the precursor alone, or a window's upper end, is therefore no sign that it's stable. Only bare C atoms and chains become graphite, so any other fragments can jam the face, and delay that by over 100 K. That rate is an upper bound, and the pressure can be several powers of ten off, so any etching, onset or end of growth there is unsure. Such swings need the model's uniform layer, and may not be real.", "optB88-vdW": 275.0}, {"member": "Rh(CH2CHCH2)3", "note": "At 225 °C rev-vdW-DF2 favours solid C after Rh(CH2CHCH2)3, by 0.99 eV an atom; and RhO2 after O3, by 1.13 eV an atom. The model keeps such atoms on top, for another dose to remove, so a real film may be less pure, or that solid. In the model all sites are alike, and each fragment and top has the best place that was found, so on this face every site can act as the step's edge, and the terraces have no paths of their own. As the precursor lands, a ligand already lets go of much of its hold on the metal, so its binding includes that, and its first barriers aren't those of the whole molecule. Whether a search finds such a form is partly chance, and can make similar precursors' binding differ by over 2 eV. The precursor's carbon has no sink in the model's main runs, so any that stays shuts the face, and limits the growth by assumption. A lack of deposition by the precursor alone, or a window's upper end, is therefore no sign that it's stable. In the other limit, if its carbon can also become graphite with no barrier, which may be too easy, the precursor alone first goes on depositing at 225 °C in rev-vdW-DF2. Only bare C atoms and chains become graphite, so any other fragments can jam the face, and delay that by over 100 K. That rate is an upper bound, and the pressure can be several powers of ten off, so any etching, onset or end of growth there is unsure. Such swings need the model's uniform layer, and may not be real. Up to 400 °C the film is etched as RhO2 in only some functionals (400 °C in RPBE), so that may be their error. At 400 °C that gas's vapour pressure is about 1e-16 Pa in rev-vdW-DF2, 1e-21 Pa in r²SCAN+rVV10, 1e-17 Pa in optB88-vdW and 1e-4 Pa in RPBE."}, {"member": "Rh(CH2CHCHCH2)Cp", "note": "With shared crowding, 125 K. At 275 °C rev-vdW-DF2 favours solid C after Rh(CH2CHCHCH2)Cp, by 1.10 eV an atom; and RhO2 after O3, by 1.03 eV an atom. The model keeps such atoms on top, for another dose to remove, so a real film may be less pure, or that solid. In the model all sites are alike, and each fragment and top has the best place that was found, so on this face every site can act as the step's edge, and the terraces have no paths of their own. As the precursor lands, a ligand already lets go of much of its hold on the metal, so its binding includes that, and its first barriers aren't those of the whole molecule. Whether a search finds such a form is partly chance, and can make similar precursors' binding differ by over 2 eV. The precursor's carbon has no sink in the model's main runs, so any that stays shuts the face, and limits the growth by assumption. A lack of deposition by the precursor alone, or a window's upper end, is therefore no sign that it's stable. Only bare C atoms and chains become graphite, so any other fragments can jam the face, and delay that by over 100 K. That rate is an upper bound, and the pressure can be several powers of ten off, so any etching, onset or end of growth there is unsure. Such swings need the model's uniform layer, and may not be real. Up to 400 °C the film is etched as RhO2 in only some functionals (400 °C in RPBE), so that may be their error. At 400 °C that gas's vapour pressure is about 1e-16 Pa in rev-vdW-DF2, 1e-21 Pa in r²SCAN+rVV10, 1e-17 Pa in optB88-vdW and 1e-4 Pa in RPBE. Near or below the simulated amounts of O*, DFT's layers rebuild the face or react, so their saturation is unsure, and a real face may go on reacting.", "rev-vdW-DF2": 275.0, "r²SCAN+rVV10": 275.0}, {"member": "Rh(EtCp)(chd)", "note": "With shared crowding, 125 K. The precursor's own deposition leaves 125 K of rev-vdW-DF2's window if its carbon can also become graphite with no barrier. At 275 °C rev-vdW-DF2 favours solid C after Rh(EtCp)(chd), by 0.80 eV an atom; and RhO2 after O3, by 1.03 eV an atom. The model keeps such atoms on top, for another dose to remove, so a real film may be less pure, or that solid. At 100 °C in RPBE the deposit rises in step with the precursor's dose, though the precursor alone deposits almost nothing. That run has only the shared steps, and may crowd the precursor's own O, N or Si differently, so either result may be false. In the model all sites are alike, and each fragment and top has the best place that was found, so on this face every site can act as the step's edge, and the terraces have no paths of their own. As the precursor lands, a ligand already lets go of much of its hold on the metal, so its binding includes that, and its first barriers aren't those of the whole molecule. Whether a search finds such a form is partly chance, and can make similar precursors' binding differ by over 2 eV. The precursor's carbon has no sink in the model's main runs, so any that stays shuts the face, and limits the growth by assumption. A lack of deposition by the precursor alone, or a window's upper end, is therefore no sign that it's stable. In the other limit, if its carbon can also become graphite with no barrier, which may be too easy, the precursor alone first goes on depositing at 275 °C in rev-vdW-DF2. Only bare C atoms and chains become graphite, so any other fragments can jam the face, and delay that by over 100 K. That rate is an upper bound, and the pressure can be several powers of ten off, so any etching, onset or end of growth there is unsure. Only thresholds tell the two apart, so it may still rise in step with the dose. Such swings need the model's uniform layer, and may not be real. Up to 400 °C the film is etched as RhO2 in only some functionals (400 °C in RPBE), so that may be their error. At 400 °C that gas's vapour pressure is about 1e-16 Pa in rev-vdW-DF2, 1e-21 Pa in r²SCAN+rVV10, 1e-17 Pa in optB88-vdW and 1e-4 Pa in RPBE. Near or below the simulated amounts of O*, DFT's layers rebuild the face or react, so their saturation is unsure, and a real face may go on reacting.", "rev-vdW-DF2": 275.0, "RPBE": 50.0}, {"member": "Rh(EtCp)(cod)", "note": "With shared crowding, 0 K. The precursor's own deposition leaves 100 K of rev-vdW-DF2's window if its carbon can also become graphite with no barrier. The model keeps such atoms on top, for another dose to remove, so a real film may be less pure, or that solid. In the model all sites are alike, and each fragment and top has the best place that was found, so on this face every site can act as the step's edge, and the terraces have no paths of their own. As the precursor lands, a ligand already lets go of much of its hold on the metal, so its binding includes that, and its first barriers aren't those of the whole molecule. Whether a search finds such a form is partly chance, and can make similar precursors' binding differ by over 2 eV. The precursor's carbon has no sink in the model's main runs, so any that stays shuts the face, and limits the growth by assumption. A lack of deposition by the precursor alone, or a window's upper end, is therefore no sign that it's stable. In the other limit, if its carbon can also become graphite with no barrier, which may be too easy, the precursor alone first goes on depositing at 275 °C in rev-vdW-DF2. Only bare C atoms and chains become graphite, so any other fragments can jam the face, and delay that by over 100 K. That rate is an upper bound, and the pressure can be several powers of ten off, so any etching, onset or end of growth there is unsure. Such swings need the model's uniform layer, and may not be real. Near or below the simulated amounts of O*, DFT's layers rebuild the face or react, so their saturation is unsure, and a real face may go on reacting.", "r²SCAN+rVV10": 225.0, "optB88-vdW": 225.0, "RPBE": 0.0}, {"member": "Rh(MeCp)(chd)", "note": "With shared crowding, 0 K. The precursor's own deposition leaves 125 K of rev-vdW-DF2's window if its carbon can also become graphite with no barrier. At 225 °C rev-vdW-DF2 favours solid C after Rh(MeCp)(chd), by 0.94 eV an atom; and RhO2 after O3, by 1.12 eV an atom. The model keeps such atoms on top, for another dose to remove, so a real film may be less pure, or that solid. At 125 °C in rev-vdW-DF2; 475 °C in optB88-vdW the deposit rises in step with the precursor's dose, though the precursor alone deposits almost nothing. That run has only the shared steps, and may crowd the precursor's own O, N or Si differently, so either result may be false. In the model all sites are alike, and each fragment and top has the best place that was found, so on this face every site can act as the step's edge, and the terraces have no paths of their own. As the precursor lands, a ligand already lets go of much of its hold on the metal, so its binding includes that, and its first barriers aren't those of the whole molecule. Whether a search finds such a form is partly chance, and can make similar precursors' binding differ by over 2 eV. The precursor's carbon has no sink in the model's main runs, so any that stays shuts the face, and limits the growth by assumption. A lack of deposition by the precursor alone, or a window's upper end, is therefore no sign that it's stable. In the other limit, if its carbon can also become graphite with no barrier, which may be too easy, the precursor alone first goes on depositing at 100 °C in rev-vdW-DF2. Only bare C atoms and chains become graphite, so any other fragments can jam the face, and delay that by over 100 K. That rate is an upper bound, and the pressure can be several powers of ten off, so any etching, onset or end of growth there is unsure. Growth counts as self-limited at 500 to 550 °C in optB88-vdW, though it's unlimited at a lower temperature. Only thresholds tell the two apart, so it may still rise in step with the dose. Such swings need the model's uniform layer, and may not be real. Near or below the simulated amounts of O*, DFT's layers rebuild the face or react, so their saturation is unsure, and a real face may go on reacting.", "r²SCAN+rVV10": 275.0, "optB88-vdW": 0.0, "RPBE": 0.0}, {"member": "Rh(acac)(CO)2", "note": "With shared crowding, 225 K. The precursor's own deposition leaves 50 K of rev-vdW-DF2's window if its carbon can also become graphite with no barrier. The model keeps such atoms on top, for another dose to remove, so a real film may be less pure, or that solid. In the model all sites are alike, and each fragment and top has the best place that was found, so on this face every site can act as the step's edge, and the terraces have no paths of their own. As the precursor lands, a ligand already lets go of much of its hold on the metal, so its binding includes that, and its first barriers aren't those of the whole molecule. Whether a search finds such a form is partly chance, and can make similar precursors' binding differ by over 2 eV. The precursor's carbon has no sink in the model's main runs, so any that stays shuts the face, and limits the growth by assumption. A lack of deposition by the precursor alone, or a window's upper end, is therefore no sign that it's stable. In the other limit, if its carbon can also become graphite with no barrier, which may be too easy, the precursor alone first goes on depositing at 125 °C in rev-vdW-DF2. Only bare C atoms and chains become graphite, so any other fragments can jam the face, and delay that by over 100 K. That rate is an upper bound, and the pressure can be several powers of ten off, so any etching, onset or end of growth there is unsure. At 125 °C in r²SCAN+rVV10 the cycles don't settle, but swing, and their mean is given. Such swings need the model's uniform layer, and may not be real. Near or below the simulated amounts of C* and O*, DFT's layers rebuild the face or react, so their saturation is unsure, and a real face may go on reacting.", "rev-vdW-DF2": 350.0, "optB88-vdW": 350.0}, {"member": "Rh(acac)(cod)", "note": "With shared crowding, 225 K. The precursor's own deposition leaves 125 K of rev-vdW-DF2's window if its carbon can also become graphite with no barrier. At 275 °C rev-vdW-DF2 favours solid C after Rh(acac)(cod), by 0.93 eV an atom; and RhO2 after O3, by 1.03 eV an atom. The model keeps such atoms on top, for another dose to remove, so a real film may be less pure, or that solid. In the model all sites are alike, and each fragment and top has the best place that was found, so on this face every site can act as the step's edge, and the terraces have no paths of their own. As the precursor lands, a ligand already lets go of much of its hold on the metal, so its binding includes that, and its first barriers aren't those of the whole molecule. Whether a search finds such a form is partly chance, and can make similar precursors' binding differ by over 2 eV. The precursor's carbon has no sink in the model's main runs, so any that stays shuts the face, and limits the growth by assumption. A lack of deposition by the precursor alone, or a window's upper end, is therefore no sign that it's stable. In the other limit, if its carbon can also become graphite with no barrier, which may be too easy, the precursor alone first goes on depositing at 275 °C in rev-vdW-DF2. Only bare C atoms and chains become graphite, so any other fragments can jam the face, and delay that by over 100 K. That rate is an upper bound, and the pressure can be several powers of ten off, so any etching, onset or end of growth there is unsure. Near or below the simulated amounts of O*, DFT's layers rebuild the face or react, so their saturation is unsure, and a real face may go on reacting.", "rev-vdW-DF2": 275.0, "optB88-vdW": 275.0, "RPBE": 0.0}, {"member": "Rh(acac)3", "note": "With shared crowding, 275 K. The precursor's own deposition leaves 100 K of rev-vdW-DF2's window if its carbon can also become graphite with no barrier. The model keeps such atoms on top, for another dose to remove, so a real film may be less pure, or that solid. In the model all sites are alike, and each fragment and top has the best place that was found, so on this face every site can act as the step's edge, and the terraces have no paths of their own. The precursor's carbon has no sink in the model's main runs, so any that stays shuts the face, and limits the growth by assumption. A lack of deposition by the precursor alone, or a window's upper end, is therefore no sign that it's stable. Only bare C atoms and chains become graphite, so any other fragments can jam the face, and delay that by over 100 K. That rate is an upper bound, and the pressure can be several powers of ten off, so any etching, onset or end of growth there is unsure. Near or below the simulated amounts of C* and O*, DFT's layers rebuild the face or react, so their saturation is unsure, and a real face may go on reacting.", "optB88-vdW": 350.0, "RPBE": 0.0}, {"member": "Rh(cod)Cp", "note": "The precursor's own deposition leaves 125 K of rev-vdW-DF2's window if its carbon can also become graphite with no barrier. The model keeps such atoms on top, for another dose to remove, so a real film may be less pure, or that solid. In the model all sites are alike, and each fragment and top has the best place that was found, so on this face every site can act as the step's edge, and the terraces have no paths of their own. As the precursor lands, a ligand already lets go of much of its hold on the metal, so its binding includes that, and its first barriers aren't those of the whole molecule. Whether a search finds such a form is partly chance, and can make similar precursors' binding differ by over 2 eV. The precursor's carbon has no sink in the model's main runs, so any that stays shuts the face, and limits the growth by assumption. A lack of deposition by the precursor alone, or a window's upper end, is therefore no sign that it's stable. Only bare C atoms and chains become graphite, so any other fragments can jam the face, and delay that by over 100 K. That rate is an upper bound, and the pressure can be several powers of ten off, so any etching, onset or end of growth there is unsure. Such swings need the model's uniform layer, and may not be real. Near or below the simulated amounts of O*, DFT's layers rebuild the face or react, so their saturation is unsure, and a real face may go on reacting.", "optB88-vdW": 225.0, "RPBE": 0.0}, {"member": "Rh(hfac)(CO)2", "note": "At 275 °C rev-vdW-DF2 favours solid C after Rh(hfac)(CO)2, by 0.69 eV an atom; and RhO2 after O3, by 1.03 eV an atom. The model keeps such atoms on top, for another dose to remove, so a real film may be less pure, or that solid. In the model all sites are alike, and each fragment and top has the best place that was found, so on this face every site can act as the step's edge, and the terraces have no paths of their own. As the precursor lands, a ligand already lets go of much of its hold on the metal, so its binding includes that, and its first barriers aren't those of the whole molecule. Whether a search finds such a form is partly chance, and can make similar precursors' binding differ by over 2 eV. The precursor's carbon has no sink in the model's main runs, so any that stays shuts the face, and limits the growth by assumption. A lack of deposition by the precursor alone, or a window's upper end, is therefore no sign that it's stable. In the other limit, if its carbon can also become graphite with no barrier, which may be too easy, the precursor alone still stops up to 650 °C in rev-vdW-DF2. Other residues, or fragments that don't reach bare C, can still shut the face, so that is no sign of stability either. That rate is an upper bound, and the pressure can be several powers of ten off, so any etching, onset or end of growth there is unsure. Such swings need the model's uniform layer, and may not be real. Up to 400 °C the film is etched as RhO2 in only some functionals (400 °C in RPBE), so that may be their error. At 400 °C that gas's vapour pressure is about 1e-16 Pa in rev-vdW-DF2, 1e-21 Pa in r²SCAN+rVV10, 1e-17 Pa in optB88-vdW and 1e-4 Pa in RPBE. Near or below the simulated amounts of O*, DFT's layers rebuild the face or react, so their saturation is unsure, and a real face may go on reacting.", "rev-vdW-DF2": 275.0, "optB88-vdW": 275.0, "RPBE": 125.0}, {"member": "RhCp(CO)2", "note": "At 275 °C rev-vdW-DF2 favours solid C after RhCp(CO)2, by 1.45 eV an atom; and RhO2 after O3, by 1.03 eV an atom. The model keeps such atoms on top, for another dose to remove, so a real film may be less pure, or that solid. In the model all sites are alike, and each fragment and top has the best place that was found, so on this face every site can act as the step's edge, and the terraces have no paths of their own. As the precursor lands, a ligand already lets go of much of its hold on the metal, so its binding includes that, and its first barriers aren't those of the whole molecule. Whether a search finds such a form is partly chance, and can make similar precursors' binding differ by over 2 eV. The precursor's carbon has no sink in the model's main runs, so any that stays shuts the face, and limits the growth by assumption. A lack of deposition by the precursor alone, or a window's upper end, is therefore no sign that it's stable. In the other limit, if its carbon can also become graphite with no barrier, which may be too easy, the precursor alone first goes on depositing at 350 °C in rev-vdW-DF2. Only bare C atoms and chains become graphite, so any other fragments can jam the face, and delay that by over 100 K. That rate is an upper bound, and the pressure can be several powers of ten off, so any etching, onset or end of growth there is unsure. Such swings need the model's uniform layer, and may not be real. Near or below the simulated amounts of O*, DFT's layers rebuild the face or react, so their saturation is unsure, and a real face may go on reacting.", "rev-vdW-DF2": 275.0, "r²SCAN+rVV10": 275.0, "optB88-vdW": 275.0}, {"member": "[RhCl(CO)2]2", "note": "With shared crowding, 75 K. At 125 °C rev-vdW-DF2 favours solid RhO2 after O3, by 1.27 eV an atom. The model keeps such atoms on top, for another dose to remove, so a real film may be less pure, or that solid. In the model all sites are alike, and each fragment and top has the best place that was found, so on this face every site can act as the step's edge, and the terraces have no paths of their own. The precursor's carbon has no sink in the model's main runs, so any that stays shuts the face, and limits the growth by assumption. A lack of deposition by the precursor alone, or a window's upper end, is therefore no sign that it's stable. Only bare C atoms and chains become graphite, so any other fragments can jam the face, and delay that by over 100 K. That rate is an upper bound, and the pressure can be several powers of ten off, so any etching, onset or end of growth there is unsure."}, {"member": "[RhCl(PF3)2]2", "note": "The model keeps such atoms on top, for another dose to remove, so a real film may be less pure, or that solid. In the model all sites are alike, and each fragment and top has the best place that was found, so on this face every site can act as the step's edge, and the terraces have no paths of their own. That rate is an upper bound, and the pressure can be several powers of ten off, so any etching, onset or end of growth there is unsure. At 50 to 75 °C in r²SCAN+rVV10; 50 °C in optB88-vdW the face grows under a layer of RhCl3*, whose volatility is assumed and whose size is rough, so that growth may be false."}]}]}